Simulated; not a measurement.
{"series": "Thermal ALD on Ir(211) with H2O", "what_changes": "the metal's precursor", "about": "These values are gathered from the members' own records, and the series may have further members that aren't given here. A pair of members is compared in the methods that have both. The methods disagree on it if two put it in opposite orders, each by more than any stated margin, and it's otherwise too close to tell if one is within that margin. Signs are counted likewise. A percentage is null where the mean size is within the margin. Agreement between methods doesn't show that they're right.", "quantities": [{"quantity": "the lowest temperature at which the film grows, limited or not, in K", "methods_and_checks": ["Our own mean-field simulations of thermal ALD on one face of the film, every 25 °C from 50 to 650 °C, with rate constants from plane-wave DFT: rev-vdW-DF2's structures and vibrations, and each functional's single points. Doses are 10 Pa of the precursor for 2 s and 100 Pa of each co-reactant for 10 s. optB88-vdW is close kin to rev-vdW-DF2, and RPBE has no dispersion, which can give a molecule a false barrier to landing. The model has only the film's own surface and buries free carbon only where a quantity says so, so it can miss the decomposition that ends a real window. It assumes that by-products never return, so that an uphill cycle can run, that a dose of Si or B limits itself, and that just one layer of a compound film can react in a cycle, and mixes freely. It also assumes that H and a co-reactant's own species don't crowd the precursor's, though in DFT's layers they do. Many windows rest on that, so a note gives rev-vdW-DF2's value with shared crowding where it differs. Each cycle has its own list of steps, whose choice can change a carbon-bearing precursor's growth hundreds of times, and decide whether there is any. A full layer can jam, since a step's products need their whole size in it, which can give a false lack of growth. Growth can be very sensitive to those sizes: making one residue 7% smaller cut one cycle's a hundredfold, and giving fragments that differ only in H their own sizes, in place of one, moved some onsets by over 200 K, in several functionals alike. Growth counts as the film's where it's near its composition, the precursor doesn't go on depositing with its residues, and no one foreign solid stays favoured, with over one atom a nm² of its foreign elements on the face, through all the doses (in unlimited growth, the precursor's) of the last cycle, or of most of the last ones where they swing. One usually is after some dose, so a real film may be impure. Growth doesn't count as self-limited where a longer dose of the precursor, or of a co-reactant with Al or Zn, was found to raise the deposit steeply, to several layers. All four functionals put every checked deposition from a halide, a carbonyl or RuO4 too far uphill, by about half of its enthalpy's mean size, so a lack of growth, or etching, may be false even where they agree. This model missed our pass mark against published processes (70% of each outcome right, and temperatures within 50 K, better than guessing their median and 75% in order). So did an earlier version, whose cases guided its changes. It ran at its own doses, on flat faces, and is fitted to no case, but wasn't built blind to any. Growth counted, self-limited or not, at any temperature that the paper tried, unless one foreign solid stayed favoured. The figures are rev-vdW-DF2's. Its new cases are too few for a pass. Of 6 processes that grew the metal, it grew it in 3, but all of those are just old cases with one more dose. In 6 that grew an oxide or a nitride, it grew no metal, but nothing else either. For 7 precursors, its temperatures of decomposition were a mean 219 K from the published ones (42% of the absolute temperature; +162 K with its sign), or 120 K (23%; +40 K) if their carbon can become graphite, against 85 K for guessing their median. Many of the published ones are only upper bounds, and one is disputed. On the old cases, which are no test of the changes, it grew the metal in 19 of the 24 that did (RPBE in 4, and rev-vdW-DF2 in 2 if every adsorbate crowds every other), and wrongly in 3 of the 11 that didn't. It was off by 78 K (16%; +58 K) in 18 lowest reported temperatures of growth, against 47 K for guessing, and by 267 K (50%; +255 K) in 8 of decomposition, or 126 K (24%; +37 K) with graphite, against 86 K. Temperatures outside 50 to 650 °C count as those ends, and without graphite 9 of the 15 precursors didn't decompose below 650 °C. Most of the processes that grew the metal burn the ligands of Ru, Rh or Ir, and none confirms the model's growth from a chloride, or of a silicide or an aluminide. The model also missed our pass mark on published processes for Co, Cu, Ni, Pt, W and four nitrides, with no silicide or aluminide among them. They were listed beforehand, but the model was then changed after runs on closely related cycles, and a few weren't calculated. In rev-vdW-DF2 it grew the metal in 13 of 15 that did (7 if every adsorbate crowds every other, and 4 in RPBE), though two of those were only a Cu precursor's own decomposition. The count stayed at 13 until more of nitrogen's steps were added, which made it 14, but that came after these results had been seen, so the gain is no test. It grew the metal in just 2 of 12 more that had been set aside as poorer tests. It grew a conducting nitride in 2 of 10 that did, and only from 450 °C. Of 28 that gave an oxide, another nitride or nothing, it wrongly grew the conductor in 11 (4 with that crowding), and nothing in 14. With O₂ or O₃ as the only co-reactant, all 12 processes of Co, Cu, Ni and W really gave oxides, but it gave the metal in 7. It was off by a mean 122 K (23% of the absolute temperature; +89 K with its sign) in 11 lowest reported temperatures of growth, most of all on the nitrides, against 79 K for guessing their median. In 11 temperatures of decomposition, many only bounds and none on Cu or Ni, it was off by 264 K (51%; +264 K), or 135 K (26%; +84 K) with graphite, against 66 K. Those figures count as 650 °C the 2 that didn't grow below that, and the 7 that didn't decompose (1 with graphite)."], "members": [{"member": "Ir(C2H4)2(acac)", "note": "With shared crowding, 798 K. The cycles already deposit from 448 K in rev-vdW-DF2 (solid C), 473 K in r²SCAN+rVV10 (solid C) and 473 K in optB88-vdW (solid C), and only the favouring of that solid keeps this from counting. How much of it would form wasn't calculated. At 325 °C rev-vdW-DF2 favours solid C after Ir(C2H4)2(acac), by 1.05 eV an atom. The model keeps such atoms on top, for another dose to remove, so a real film may be less pure, or that solid. In the model all sites are alike, and each fragment and top has the best place that was found, so on this face every site can act as the step's edge, and the terraces have no paths of their own. The precursor's carbon has no sink in the model's main runs, so any that stays shuts the face, and limits the growth by assumption. A lack of deposition by the precursor alone, or a window's upper end, is therefore no sign that it's stable. In the other limit, if its carbon can also become graphite with no barrier, which may be too easy, the precursor alone first goes on depositing at 200 °C in rev-vdW-DF2. Only bare C atoms and chains become graphite, so any other fragments can jam the face, and delay that by over 100 K.", "rev-vdW-DF2": 498.0, "r²SCAN+rVV10": 523.0, "optB88-vdW": 498.0}, {"member": "Ir(C2H4)2Cp", "note": "How much of it would form wasn't calculated. At 325 °C rev-vdW-DF2 favours solid C after Ir(C2H4)2Cp, by 1.05 eV an atom. The model keeps such atoms on top, for another dose to remove, so a real film may be less pure, or that solid. In the model all sites are alike, and each fragment and top has the best place that was found, so on this face every site can act as the step's edge, and the terraces have no paths of their own. As the precursor lands, a ligand already lets go of much of its hold on the metal, so its binding includes that, and its first barriers aren't those of the whole molecule. Whether a search finds such a form is partly chance, and can make similar precursors' binding differ by over 2 eV. The precursor's carbon has no sink in the model's main runs, so any that stays shuts the face, and limits the growth by assumption. A lack of deposition by the precursor alone, or a window's upper end, is therefore no sign that it's stable. In the other limit, if its carbon can also become graphite with no barrier, which may be too easy, the precursor alone first goes on depositing at 400 °C in rev-vdW-DF2. Only bare C atoms and chains become graphite, so any other fragments can jam the face, and delay that by over 100 K. ", "rev-vdW-DF2": 523.0, "r²SCAN+rVV10": 573.0, "optB88-vdW": 523.0}, {"member": "Ir(CH2CHCH2)(CO)3", "note": "None up to 923 K in rev-vdW-DF2, r²SCAN+rVV10 and optB88-vdW. The cycles already deposit from 323 K in rev-vdW-DF2 (solid C), 323 K in r²SCAN+rVV10 (solid C), 323 K in optB88-vdW (solid C) and 498 K in RPBE (solid C), and only the favouring of that solid keeps this from counting. How much of it would form wasn't calculated. In the model all sites are alike, and each fragment and top has the best place that was found, so on this face every site can act as the step's edge, and the terraces have no paths of their own. As the precursor lands, a ligand already lets go of much of its hold on the metal, so its binding includes that, and its first barriers aren't those of the whole molecule. Whether a search finds such a form is partly chance, and can make similar precursors' binding differ by over 2 eV. The precursor's carbon has no sink in the model's main runs, so any that stays shuts the face, and limits the growth by assumption. A lack of deposition by the precursor alone, or a window's upper end, is therefore no sign that it's stable. In the other limit, if its carbon can also become graphite with no barrier, which may be too easy, the precursor alone first goes on depositing at 50 °C in rev-vdW-DF2. Only bare C atoms and chains become graphite, so any other fragments can jam the face, and delay that by over 100 K. Growth counts as self-limited at 250 °C in rev-vdW-DF2; 250 °C in r²SCAN+rVV10; 250 to 275 °C in optB88-vdW; 250 to 650 °C in RPBE, though it's unlimited at a lower temperature. Only thresholds tell the two apart, so it may still rise in step with the dose. ", "RPBE": 573.0}, {"member": "Ir(CH2CHCH2)3", "note": "None up to 923 K in RPBE. With shared crowding, none. The cycles already deposit from 523 K in rev-vdW-DF2 (solid C), 323 K in r²SCAN+rVV10 (solid C), 323 K in optB88-vdW (solid C) and 523 K in RPBE (solid C), and only the favouring of that solid keeps this from counting. How much of it would form wasn't calculated. At 300 °C rev-vdW-DF2 favours solid C after Ir(CH2CHCH2)3, by 1.23 eV an atom. The model keeps such atoms on top, for another dose to remove, so a real film may be less pure, or that solid. In the model all sites are alike, and each fragment and top has the best place that was found, so on this face every site can act as the step's edge, and the terraces have no paths of their own. As the precursor lands, a ligand already lets go of much of its hold on the metal, so its binding includes that, and its first barriers aren't those of the whole molecule. Whether a search finds such a form is partly chance, and can make similar precursors' binding differ by over 2 eV. The precursor's carbon has no sink in the model's main runs, so any that stays shuts the face, and limits the growth by assumption. A lack of deposition by the precursor alone, or a window's upper end, is therefore no sign that it's stable. In the other limit, if its carbon can also become graphite with no barrier, which may be too easy, the precursor alone first goes on depositing at 50 °C in rev-vdW-DF2. Only bare C atoms and chains become graphite, so any other fragments can jam the face, and delay that by over 100 K. Growth counts as self-limited at 275 to 300 °C in rev-vdW-DF2; 350 °C in r²SCAN+rVV10; 275 to 300 °C in optB88-vdW, though it's unlimited at a lower temperature. Only thresholds tell the two apart, so it may still rise in step with the dose. ", "rev-vdW-DF2": 573.0, "r²SCAN+rVV10": 623.0, "optB88-vdW": 573.0}, {"member": "Ir(CH2CHCHCH2)Cp", "note": "With shared crowding, none. The cycles already deposit from 523 K in RPBE (solid C), and only the favouring of that solid keeps this from counting. How much of it would form wasn't calculated. At 375 °C rev-vdW-DF2 favours solid C after Ir(CH2CHCHCH2)Cp, by 0.94 eV an atom. The model keeps such atoms on top, for another dose to remove, so a real film may be less pure, or that solid. In the model all sites are alike, and each fragment and top has the best place that was found, so on this face every site can act as the step's edge, and the terraces have no paths of their own. As the precursor lands, a ligand already lets go of much of its hold on the metal, so its binding includes that, and its first barriers aren't those of the whole molecule. Whether a search finds such a form is partly chance, and can make similar precursors' binding differ by over 2 eV. The precursor's carbon has no sink in the model's main runs, so any that stays shuts the face, and limits the growth by assumption. A lack of deposition by the precursor alone, or a window's upper end, is therefore no sign that it's stable. In the other limit, if its carbon can also become graphite with no barrier, which may be too easy, the precursor alone first goes on depositing at 375 °C in rev-vdW-DF2. Only bare C atoms and chains become graphite, so any other fragments can jam the face, and delay that by over 100 K.", "rev-vdW-DF2": 623.0, "r²SCAN+rVV10": 673.0, "optB88-vdW": 573.0, "RPBE": 573.0}, {"member": "Ir(EtCp)(chd)", "note": "With shared crowding, 573 K. The cycles already deposit from 323 K in optB88-vdW (solid C) and 398 K in RPBE (solid C), and only the favouring of that solid keeps this from counting. How much of it would form wasn't calculated. At 400 °C rev-vdW-DF2 favours solid C after Ir(EtCp)(chd), by 0.76 eV an atom. The model keeps such atoms on top, for another dose to remove, so a real film may be less pure, or that solid. In the model all sites are alike, and each fragment and top has the best place that was found, so on this face every site can act as the step's edge, and the terraces have no paths of their own. As the precursor lands, a ligand already lets go of much of its hold on the metal, so its binding includes that, and its first barriers aren't those of the whole molecule. Whether a search finds such a form is partly chance, and can make similar precursors' binding differ by over 2 eV. The precursor's carbon has no sink in the model's main runs, so any that stays shuts the face, and limits the growth by assumption. A lack of deposition by the precursor alone, or a window's upper end, is therefore no sign that it's stable. In the other limit, if its carbon can also become graphite with no barrier, which may be too easy, the precursor alone first goes on depositing at 50 °C in rev-vdW-DF2. Only bare C atoms and chains become graphite, so any other fragments can jam the face, and delay that by over 100 K. Growth counts as self-limited at 400 to 425 and 575 to 650 °C in rev-vdW-DF2; 175 to 300 °C in optB88-vdW; 325 to 350 and 575 to 650 °C in RPBE, though it's unlimited at a lower temperature. Only thresholds tell the two apart, so it may still rise in step with the dose. At 175 °C in optB88-vdW the cycles don't settle, but swing, and their mean is given. Such swings need the model's uniform layer, and may not be real.", "rev-vdW-DF2": 623.0, "r²SCAN+rVV10": 698.0, "optB88-vdW": 523.0, "RPBE": 423.0}, {"member": "Ir(EtCp)(cod)", "note": "With shared crowding, 673 K. At 375 °C rev-vdW-DF2 favours solid C after Ir(EtCp)(cod), by 0.72 eV an atom. The model keeps such atoms on top, for another dose to remove, so a real film may be less pure, or that solid. In the model all sites are alike, and each fragment and top has the best place that was found, so on this face every site can act as the step's edge, and the terraces have no paths of their own. As the precursor lands, a ligand already lets go of much of its hold on the metal, so its binding includes that, and its first barriers aren't those of the whole molecule. Whether a search finds such a form is partly chance, and can make similar precursors' binding differ by over 2 eV. The precursor's carbon has no sink in the model's main runs, so any that stays shuts the face, and limits the growth by assumption. A lack of deposition by the precursor alone, or a window's upper end, is therefore no sign that it's stable. In the other limit, if its carbon can also become graphite with no barrier, which may be too easy, the precursor alone first goes on depositing at 375 °C in rev-vdW-DF2. Only bare C atoms and chains become graphite, so any other fragments can jam the face, and delay that by over 100 K. At 375 to 400 °C in optB88-vdW the cycles don't settle, but swing, and their mean is given. Such swings need the model's uniform layer, and may not be real.", "rev-vdW-DF2": 623.0, "r²SCAN+rVV10": 623.0, "optB88-vdW": 648.0, "RPBE": 648.0}, {"member": "Ir(MeCp)(chd)", "note": "With shared crowding, none. The cycles already deposit from 448 K in rev-vdW-DF2 (solid C), 498 K in r²SCAN+rVV10 (solid C), 348 K in optB88-vdW (solid C) and 498 K in RPBE (solid C), and only the favouring of that solid keeps this from counting. How much of it would form wasn't calculated. At 350 °C rev-vdW-DF2 favours solid C after Ir(MeCp)(chd), by 0.75 eV an atom. The model keeps such atoms on top, for another dose to remove, so a real film may be less pure, or that solid. In the model all sites are alike, and each fragment and top has the best place that was found, so on this face every site can act as the step's edge, and the terraces have no paths of their own. As the precursor lands, a ligand already lets go of much of its hold on the metal, so its binding includes that, and its first barriers aren't those of the whole molecule. Whether a search finds such a form is partly chance, and can make similar precursors' binding differ by over 2 eV. The precursor's carbon has no sink in the model's main runs, so any that stays shuts the face, and limits the growth by assumption. A lack of deposition by the precursor alone, or a window's upper end, is therefore no sign that it's stable. In the other limit, if its carbon can also become graphite with no barrier, which may be too easy, the precursor alone first goes on depositing at 75 °C in rev-vdW-DF2. Only bare C atoms and chains become graphite, so any other fragments can jam the face, and delay that by over 100 K. Growth counts as self-limited at 200 to 300 and 475 to 650 °C in rev-vdW-DF2; 500 to 650 °C in r²SCAN+rVV10; 575 to 650 °C in optB88-vdW, though it's unlimited at a lower temperature. Only thresholds tell the two apart, so it may still rise in step with the dose.", "RPBE": 573.0}, {"member": "Ir(MeCp)(cod)", "note": "With shared crowding, none. The cycles already deposit from 623 K in rev-vdW-DF2 (solid C), 673 K in r²SCAN+rVV10 (solid C) and 573 K in optB88-vdW (solid C), and only the favouring of that solid keeps this from counting. How much of it would form wasn't calculated. At 400 °C rev-vdW-DF2 favours solid C after Ir(MeCp)(cod), by 1.06 eV an atom. The model keeps such atoms on top, for another dose to remove, so a real film may be less pure, or that solid. In the model all sites are alike, and each fragment and top has the best place that was found, so on this face every site can act as the step's edge, and the terraces have no paths of their own. As the precursor lands, a ligand already lets go of much of its hold on the metal, so its binding includes that, and its first barriers aren't those of the whole molecule. Whether a search finds such a form is partly chance, and can make similar precursors' binding differ by over 2 eV. The precursor's carbon has no sink in the model's main runs, so any that stays shuts the face, and limits the growth by assumption. A lack of deposition by the precursor alone, or a window's upper end, is therefore no sign that it's stable. In the other limit, if its carbon can also become graphite with no barrier, which may be too easy, the precursor alone first goes on depositing at 375 °C in rev-vdW-DF2. Only bare C atoms and chains become graphite, so any other fragments can jam the face, and delay that by over 100 K. At 325 to 375 °C in rev-vdW-DF2; 375 to 400 °C in r²SCAN+rVV10; 275 to 325 °C in optB88-vdW the cycles don't settle, but swing, and their mean is given. Such swings need the model's uniform layer, and may not be real.", "rev-vdW-DF2": 648.0, "r²SCAN+rVV10": 698.0, "optB88-vdW": 623.0}, {"member": "Ir(acac)(CO)2", "note": "With shared crowding, none. The cycles already deposit from 448 K in rev-vdW-DF2 (solid C), 473 K in r²SCAN+rVV10 (solid C), 473 K in optB88-vdW (solid C) and 473 K in RPBE (solid C), and only the favouring of that solid keeps this from counting. How much of it would form wasn't calculated. At 300 °C rev-vdW-DF2 favours solid C after Ir(acac)(CO)2, by 1.12 eV an atom. The model keeps such atoms on top, for another dose to remove, so a real film may be less pure, or that solid. In the model all sites are alike, and each fragment and top has the best place that was found, so on this face every site can act as the step's edge, and the terraces have no paths of their own. As the precursor lands, a ligand already lets go of much of its hold on the metal, so its binding includes that, and its first barriers aren't those of the whole molecule. Whether a search finds such a form is partly chance, and can make similar precursors' binding differ by over 2 eV. The precursor's carbon has no sink in the model's main runs, so any that stays shuts the face, and limits the growth by assumption. A lack of deposition by the precursor alone, or a window's upper end, is therefore no sign that it's stable. In the other limit, if its carbon can also become graphite with no barrier, which may be too easy, the precursor alone first goes on depositing at 200 °C in rev-vdW-DF2. Only bare C atoms and chains become graphite, so any other fragments can jam the face, and delay that by over 100 K.", "rev-vdW-DF2": 473.0, "r²SCAN+rVV10": 523.0, "optB88-vdW": 498.0, "RPBE": 573.0}, {"member": "Ir(acac)3", "note": "None up to 923 K in RPBE. The cycles already deposit from 473 K in rev-vdW-DF2 (solid C), 473 K in r²SCAN+rVV10 (solid C) and 473 K in optB88-vdW (solid C), and only the favouring of that solid keeps this from counting. How much of it would form wasn't calculated. At 325 °C rev-vdW-DF2 favours solid C after Ir(acac)3, by 0.64 eV an atom. The model keeps such atoms on top, for another dose to remove, so a real film may be less pure, or that solid. In the model all sites are alike, and each fragment and top has the best place that was found, so on this face every site can act as the step's edge, and the terraces have no paths of their own. The precursor's carbon has no sink in the model's main runs, so any that stays shuts the face, and limits the growth by assumption. A lack of deposition by the precursor alone, or a window's upper end, is therefore no sign that it's stable. In the other limit, if its carbon can also become graphite with no barrier, which may be too easy, the precursor alone first goes on depositing at 250 °C in rev-vdW-DF2. Only bare C atoms and chains become graphite, so any other fragments can jam the face, and delay that by over 100 K.", "rev-vdW-DF2": 498.0, "r²SCAN+rVV10": 523.0, "optB88-vdW": 498.0}, {"member": "Ir(cod)Cp", "note": "With shared crowding, none. How much of it would form wasn't calculated. At 375 °C rev-vdW-DF2 favours solid C after Ir(cod)Cp, by 1.37 eV an atom. The model keeps such atoms on top, for another dose to remove, so a real film may be less pure, or that solid. In the model all sites are alike, and each fragment and top has the best place that was found, so on this face every site can act as the step's edge, and the terraces have no paths of their own. As the precursor lands, a ligand already lets go of much of its hold on the metal, so its binding includes that, and its first barriers aren't those of the whole molecule. Whether a search finds such a form is partly chance, and can make similar precursors' binding differ by over 2 eV. The precursor's carbon has no sink in the model's main runs, so any that stays shuts the face, and limits the growth by assumption. A lack of deposition by the precursor alone, or a window's upper end, is therefore no sign that it's stable. In the other limit, if its carbon can also become graphite with no barrier, which may be too easy, the precursor alone first goes on depositing at 400 °C in rev-vdW-DF2. Only bare C atoms and chains become graphite, so any other fragments can jam the face, and delay that by over 100 K.", "r²SCAN+rVV10": 648.0, "optB88-vdW": 623.0, "RPBE": 573.0}, {"member": "Ir(hfac)(CO)2", "note": "The cycles already deposit from 423 K in rev-vdW-DF2 (solid C), 448 K in r²SCAN+rVV10 (solid C), 448 K in optB88-vdW (solid C) and 448 K in RPBE (solid C), and only the favouring of that solid keeps this from counting. How much of it would form wasn't calculated. At 325 °C rev-vdW-DF2 favours solid C after Ir(hfac)(CO)2, by 0.71 eV an atom. The model keeps such atoms on top, for another dose to remove, so a real film may be less pure, or that solid. In the model all sites are alike, and each fragment and top has the best place that was found, so on this face every site can act as the step's edge, and the terraces have no paths of their own. As the precursor lands, a ligand already lets go of much of its hold on the metal, so its binding includes that, and its first barriers aren't those of the whole molecule. Whether a search finds such a form is partly chance, and can make similar precursors' binding differ by over 2 eV. The precursor's carbon has no sink in the model's main runs, so any that stays shuts the face, and limits the growth by assumption. A lack of deposition by the precursor alone, or a window's upper end, is therefore no sign that it's stable. In the other limit, if its carbon can also become graphite with no barrier, which may be too easy, the precursor alone still stops up to 650 °C in rev-vdW-DF2. Other residues, or fragments that don't reach bare C, can still shut the face, so that is no sign of stability either.", "rev-vdW-DF2": 498.0, "r²SCAN+rVV10": 523.0, "optB88-vdW": 473.0}, {"member": "IrCp(CO)2", "note": "With shared crowding, 873 K. How much of it would form wasn't calculated. At 325 °C rev-vdW-DF2 favours solid C after IrCp(CO)2, by 1.30 eV an atom. The model keeps such atoms on top, for another dose to remove, so a real film may be less pure, or that solid. In the model all sites are alike, and each fragment and top has the best place that was found, so on this face every site can act as the step's edge, and the terraces have no paths of their own. As the precursor lands, a ligand already lets go of much of its hold on the metal, so its binding includes that, and its first barriers aren't those of the whole molecule. Whether a search finds such a form is partly chance, and can make similar precursors' binding differ by over 2 eV. The precursor's carbon has no sink in the model's main runs, so any that stays shuts the face, and limits the growth by assumption. A lack of deposition by the precursor alone, or a window's upper end, is therefore no sign that it's stable. In the other limit, if its carbon can also become graphite with no barrier, which may be too easy, the precursor alone first goes on depositing at 425 °C in rev-vdW-DF2. Only bare C atoms and chains become graphite, so any other fragments can jam the face, and delay that by over 100 K. Growth counts as self-limited at 625 to 650 °C in r²SCAN+rVV10; 600 to 650 °C in optB88-vdW, but may not be saturated, since at up to 100 K less the deposit rises steeply with a longer dose. ", "rev-vdW-DF2": 523.0, "optB88-vdW": 523.0}, {"member": "IrF6", "note": "None up to 923 K in rev-vdW-DF2, r²SCAN+rVV10, optB88-vdW and RPBE. In the model all sites are alike, and each fragment and top has the best place that was found, so on this face every site can act as the step's edge, and the terraces have no paths of their own. Near or below the simulated amounts of O*, DFT's layers rebuild the face or react, so their saturation is unsure, and a real face may go on reacting."}]}, {"quantity": "the lowest temperature at which the precursor by itself goes on depositing its metal, or a carbide, nitride, oxide or phosphide of it, in K", "methods_and_checks": ["Our own mean-field simulations of thermal ALD on one face of the film, every 25 °C from 50 to 650 °C, with rate constants from plane-wave DFT: rev-vdW-DF2's structures and vibrations, and each functional's single points. Doses are 10 Pa of the precursor for 2 s and 100 Pa of each co-reactant for 10 s. optB88-vdW is close kin to rev-vdW-DF2, and RPBE has no dispersion, which can give a molecule a false barrier to landing. The model has only the film's own surface and buries free carbon only where a quantity says so, so it can miss the decomposition that ends a real window. It assumes that by-products never return, so that an uphill cycle can run, that a dose of Si or B limits itself, and that just one layer of a compound film can react in a cycle, and mixes freely. It also assumes that H and a co-reactant's own species don't crowd the precursor's, though in DFT's layers they do. Many windows rest on that, so a note gives rev-vdW-DF2's value with shared crowding where it differs. Each cycle has its own list of steps, whose choice can change a carbon-bearing precursor's growth hundreds of times, and decide whether there is any. A full layer can jam, since a step's products need their whole size in it, which can give a false lack of growth. Growth can be very sensitive to those sizes: making one residue 7% smaller cut one cycle's a hundredfold, and giving fragments that differ only in H their own sizes, in place of one, moved some onsets by over 200 K, in several functionals alike. Growth counts as the film's where it's near its composition, the precursor doesn't go on depositing with its residues, and no one foreign solid stays favoured, with over one atom a nm² of its foreign elements on the face, through all the doses (in unlimited growth, the precursor's) of the last cycle, or of most of the last ones where they swing. One usually is after some dose, so a real film may be impure. Growth doesn't count as self-limited where a longer dose of the precursor, or of a co-reactant with Al or Zn, was found to raise the deposit steeply, to several layers. All four functionals put every checked deposition from a halide, a carbonyl or RuO4 too far uphill, by about half of its enthalpy's mean size, so a lack of growth, or etching, may be false even where they agree. This model missed our pass mark against published processes (70% of each outcome right, and temperatures within 50 K, better than guessing their median and 75% in order). So did an earlier version, whose cases guided its changes. It ran at its own doses, on flat faces, and is fitted to no case, but wasn't built blind to any. Growth counted, self-limited or not, at any temperature that the paper tried, unless one foreign solid stayed favoured. The figures are rev-vdW-DF2's. Its new cases are too few for a pass. Of 6 processes that grew the metal, it grew it in 3, but all of those are just old cases with one more dose. In 6 that grew an oxide or a nitride, it grew no metal, but nothing else either. For 7 precursors, its temperatures of decomposition were a mean 219 K from the published ones (42% of the absolute temperature; +162 K with its sign), or 120 K (23%; +40 K) if their carbon can become graphite, against 85 K for guessing their median. Many of the published ones are only upper bounds, and one is disputed. On the old cases, which are no test of the changes, it grew the metal in 19 of the 24 that did (RPBE in 4, and rev-vdW-DF2 in 2 if every adsorbate crowds every other), and wrongly in 3 of the 11 that didn't. It was off by 78 K (16%; +58 K) in 18 lowest reported temperatures of growth, against 47 K for guessing, and by 267 K (50%; +255 K) in 8 of decomposition, or 126 K (24%; +37 K) with graphite, against 86 K. Temperatures outside 50 to 650 °C count as those ends, and without graphite 9 of the 15 precursors didn't decompose below 650 °C. Most of the processes that grew the metal burn the ligands of Ru, Rh or Ir, and none confirms the model's growth from a chloride, or of a silicide or an aluminide. The model also missed our pass mark on published processes for Co, Cu, Ni, Pt, W and four nitrides, with no silicide or aluminide among them. They were listed beforehand, but the model was then changed after runs on closely related cycles, and a few weren't calculated. In rev-vdW-DF2 it grew the metal in 13 of 15 that did (7 if every adsorbate crowds every other, and 4 in RPBE), though two of those were only a Cu precursor's own decomposition. The count stayed at 13 until more of nitrogen's steps were added, which made it 14, but that came after these results had been seen, so the gain is no test. It grew the metal in just 2 of 12 more that had been set aside as poorer tests. It grew a conducting nitride in 2 of 10 that did, and only from 450 °C. Of 28 that gave an oxide, another nitride or nothing, it wrongly grew the conductor in 11 (4 with that crowding), and nothing in 14. With O₂ or O₃ as the only co-reactant, all 12 processes of Co, Cu, Ni and W really gave oxides, but it gave the metal in 7. It was off by a mean 122 K (23% of the absolute temperature; +89 K with its sign) in 11 lowest reported temperatures of growth, most of all on the nitrides, against 79 K for guessing their median. In 11 temperatures of decomposition, many only bounds and none on Cu or Ni, it was off by 264 K (51%; +264 K), or 135 K (26%; +84 K) with graphite, against 66 K. Those figures count as 650 °C the 2 that didn't grow below that, and the 7 that didn't decompose (1 with graphite)."], "members": [{"member": "Ir(C2H4)2(acac)", "note": "No temperature can be given in rev-vdW-DF2, r²SCAN+rVV10, optB88-vdW and RPBE. In the model all sites are alike, and each fragment and top has the best place that was found, so on this face every site can act as the step's edge, and the terraces have no paths of their own. The precursor's carbon has no sink in the model's main runs, so any that stays shuts the face, and limits the growth by assumption. A lack of deposition by the precursor alone, or a window's upper end, is therefore no sign that it's stable. In the other limit, if its carbon can also become graphite with no barrier, which may be too easy, the precursor alone first goes on depositing at 200 °C in rev-vdW-DF2. Only bare C atoms and chains become graphite, so any other fragments can jam the face, and delay that by over 100 K."}, {"member": "Ir(C2H4)2Cp", "note": "No temperature can be given in rev-vdW-DF2, r²SCAN+rVV10, optB88-vdW and RPBE. In the model all sites are alike, and each fragment and top has the best place that was found, so on this face every site can act as the step's edge, and the terraces have no paths of their own. As the precursor lands, a ligand already lets go of much of its hold on the metal, so its binding includes that, and its first barriers aren't those of the whole molecule. Whether a search finds such a form is partly chance, and can make similar precursors' binding differ by over 2 eV. The precursor's carbon has no sink in the model's main runs, so any that stays shuts the face, and limits the growth by assumption. A lack of deposition by the precursor alone, or a window's upper end, is therefore no sign that it's stable. In the other limit, if its carbon can also become graphite with no barrier, which may be too easy, the precursor alone first goes on depositing at 400 °C in rev-vdW-DF2. Only bare C atoms and chains become graphite, so any other fragments can jam the face, and delay that by over 100 K."}, {"member": "Ir(CH2CHCH2)(CO)3", "note": "Perhaps lower in rev-vdW-DF2 and optB88-vdW. With shared crowding, 348 K. In the model all sites are alike, and each fragment and top has the best place that was found, so on this face every site can act as the step's edge, and the terraces have no paths of their own. As the precursor lands, a ligand already lets go of much of its hold on the metal, so its binding includes that, and its first barriers aren't those of the whole molecule. Whether a search finds such a form is partly chance, and can make similar precursors' binding differ by over 2 eV. The precursor's carbon has no sink in the model's main runs, so any that stays shuts the face, and limits the growth by assumption. A lack of deposition by the precursor alone, or a window's upper end, is therefore no sign that it's stable. In the other limit, if its carbon can also become graphite with no barrier, which may be too easy, the precursor alone first goes on depositing at 50 °C in rev-vdW-DF2. Only bare C atoms and chains become graphite, so any other fragments can jam the face, and delay that by over 100 K.", "rev-vdW-DF2": 323.0, "r²SCAN+rVV10": 348.0, "optB88-vdW": 323.0, "RPBE": 498.0}, {"member": "Ir(CH2CHCH2)3", "note": "Perhaps lower in rev-vdW-DF2, r²SCAN+rVV10 and optB88-vdW. In the model all sites are alike, and each fragment and top has the best place that was found, so on this face every site can act as the step's edge, and the terraces have no paths of their own. As the precursor lands, a ligand already lets go of much of its hold on the metal, so its binding includes that, and its first barriers aren't those of the whole molecule. Whether a search finds such a form is partly chance, and can make similar precursors' binding differ by over 2 eV. The precursor's carbon has no sink in the model's main runs, so any that stays shuts the face, and limits the growth by assumption. A lack of deposition by the precursor alone, or a window's upper end, is therefore no sign that it's stable. In the other limit, if its carbon can also become graphite with no barrier, which may be too easy, the precursor alone first goes on depositing at 50 °C in rev-vdW-DF2. Only bare C atoms and chains become graphite, so any other fragments can jam the face, and delay that by over 100 K.", "rev-vdW-DF2": 323.0, "r²SCAN+rVV10": 323.0, "optB88-vdW": 323.0, "RPBE": 523.0}, {"member": "Ir(CH2CHCHCH2)Cp", "note": "No temperature can be given in r²SCAN+rVV10 and RPBE. With shared crowding, none. In the model all sites are alike, and each fragment and top has the best place that was found, so on this face every site can act as the step's edge, and the terraces have no paths of their own. As the precursor lands, a ligand already lets go of much of its hold on the metal, so its binding includes that, and its first barriers aren't those of the whole molecule. Whether a search finds such a form is partly chance, and can make similar precursors' binding differ by over 2 eV. The precursor's carbon has no sink in the model's main runs, so any that stays shuts the face, and limits the growth by assumption. A lack of deposition by the precursor alone, or a window's upper end, is therefore no sign that it's stable. In the other limit, if its carbon can also become graphite with no barrier, which may be too easy, the precursor alone first goes on depositing at 375 °C in rev-vdW-DF2. Only bare C atoms and chains become graphite, so any other fragments can jam the face, and delay that by over 100 K.", "rev-vdW-DF2": 898.0}, {"member": "Ir(EtCp)(chd)", "note": "No temperature can be given in r²SCAN+rVV10. Perhaps lower in rev-vdW-DF2 and optB88-vdW. In the model all sites are alike, and each fragment and top has the best place that was found, so on this face every site can act as the step's edge, and the terraces have no paths of their own. As the precursor lands, a ligand already lets go of much of its hold on the metal, so its binding includes that, and its first barriers aren't those of the whole molecule. Whether a search finds such a form is partly chance, and can make similar precursors' binding differ by over 2 eV. The precursor's carbon has no sink in the model's main runs, so any that stays shuts the face, and limits the growth by assumption. A lack of deposition by the precursor alone, or a window's upper end, is therefore no sign that it's stable. In the other limit, if its carbon can also become graphite with no barrier, which may be too easy, the precursor alone first goes on depositing at 50 °C in rev-vdW-DF2. Only bare C atoms and chains become graphite, so any other fragments can jam the face, and delay that by over 100 K.", "rev-vdW-DF2": 323.0, "optB88-vdW": 323.0, "RPBE": 398.0}, {"member": "Ir(EtCp)(cod)", "note": "No temperature can be given in rev-vdW-DF2, r²SCAN+rVV10, optB88-vdW and RPBE. In the model all sites are alike, and each fragment and top has the best place that was found, so on this face every site can act as the step's edge, and the terraces have no paths of their own. As the precursor lands, a ligand already lets go of much of its hold on the metal, so its binding includes that, and its first barriers aren't those of the whole molecule. Whether a search finds such a form is partly chance, and can make similar precursors' binding differ by over 2 eV. The precursor's carbon has no sink in the model's main runs, so any that stays shuts the face, and limits the growth by assumption. A lack of deposition by the precursor alone, or a window's upper end, is therefore no sign that it's stable. In the other limit, if its carbon can also become graphite with no barrier, which may be too easy, the precursor alone first goes on depositing at 375 °C in rev-vdW-DF2. Only bare C atoms and chains become graphite, so any other fragments can jam the face, and delay that by over 100 K."}, {"member": "Ir(MeCp)(chd)", "note": "No temperature can be given in RPBE. In the model all sites are alike, and each fragment and top has the best place that was found, so on this face every site can act as the step's edge, and the terraces have no paths of their own. As the precursor lands, a ligand already lets go of much of its hold on the metal, so its binding includes that, and its first barriers aren't those of the whole molecule. Whether a search finds such a form is partly chance, and can make similar precursors' binding differ by over 2 eV. The precursor's carbon has no sink in the model's main runs, so any that stays shuts the face, and limits the growth by assumption. A lack of deposition by the precursor alone, or a window's upper end, is therefore no sign that it's stable. In the other limit, if its carbon can also become graphite with no barrier, which may be too easy, the precursor alone first goes on depositing at 75 °C in rev-vdW-DF2. Only bare C atoms and chains become graphite, so any other fragments can jam the face, and delay that by over 100 K.", "rev-vdW-DF2": 348.0, "r²SCAN+rVV10": 373.0, "optB88-vdW": 348.0}, {"member": "Ir(MeCp)(cod)", "note": "No temperature can be given in rev-vdW-DF2, r²SCAN+rVV10, optB88-vdW and RPBE. In the model all sites are alike, and each fragment and top has the best place that was found, so on this face every site can act as the step's edge, and the terraces have no paths of their own. As the precursor lands, a ligand already lets go of much of its hold on the metal, so its binding includes that, and its first barriers aren't those of the whole molecule. Whether a search finds such a form is partly chance, and can make similar precursors' binding differ by over 2 eV. The precursor's carbon has no sink in the model's main runs, so any that stays shuts the face, and limits the growth by assumption. A lack of deposition by the precursor alone, or a window's upper end, is therefore no sign that it's stable. In the other limit, if its carbon can also become graphite with no barrier, which may be too easy, the precursor alone first goes on depositing at 375 °C in rev-vdW-DF2. Only bare C atoms and chains become graphite, so any other fragments can jam the face, and delay that by over 100 K."}, {"member": "Ir(acac)(CO)2", "note": "No temperature can be given in RPBE. With shared crowding, 648 K. In the model all sites are alike, and each fragment and top has the best place that was found, so on this face every site can act as the step's edge, and the terraces have no paths of their own. As the precursor lands, a ligand already lets go of much of its hold on the metal, so its binding includes that, and its first barriers aren't those of the whole molecule. Whether a search finds such a form is partly chance, and can make similar precursors' binding differ by over 2 eV. The precursor's carbon has no sink in the model's main runs, so any that stays shuts the face, and limits the growth by assumption. A lack of deposition by the precursor alone, or a window's upper end, is therefore no sign that it's stable. In the other limit, if its carbon can also become graphite with no barrier, which may be too easy, the precursor alone first goes on depositing at 200 °C in rev-vdW-DF2. Only bare C atoms and chains become graphite, so any other fragments can jam the face, and delay that by over 100 K.", "rev-vdW-DF2": 898.0, "r²SCAN+rVV10": 823.0, "optB88-vdW": 523.0}, {"member": "Ir(acac)3", "note": "No temperature can be given in rev-vdW-DF2, r²SCAN+rVV10, optB88-vdW and RPBE. In the model all sites are alike, and each fragment and top has the best place that was found, so on this face every site can act as the step's edge, and the terraces have no paths of their own. The precursor's carbon has no sink in the model's main runs, so any that stays shuts the face, and limits the growth by assumption. A lack of deposition by the precursor alone, or a window's upper end, is therefore no sign that it's stable. In the other limit, if its carbon can also become graphite with no barrier, which may be too easy, the precursor alone first goes on depositing at 250 °C in rev-vdW-DF2. Only bare C atoms and chains become graphite, so any other fragments can jam the face, and delay that by over 100 K."}, {"member": "Ir(cod)Cp", "note": "No temperature can be given in rev-vdW-DF2, r²SCAN+rVV10, optB88-vdW and RPBE. In the model all sites are alike, and each fragment and top has the best place that was found, so on this face every site can act as the step's edge, and the terraces have no paths of their own. As the precursor lands, a ligand already lets go of much of its hold on the metal, so its binding includes that, and its first barriers aren't those of the whole molecule. Whether a search finds such a form is partly chance, and can make similar precursors' binding differ by over 2 eV. The precursor's carbon has no sink in the model's main runs, so any that stays shuts the face, and limits the growth by assumption. A lack of deposition by the precursor alone, or a window's upper end, is therefore no sign that it's stable. In the other limit, if its carbon can also become graphite with no barrier, which may be too easy, the precursor alone first goes on depositing at 400 °C in rev-vdW-DF2. Only bare C atoms and chains become graphite, so any other fragments can jam the face, and delay that by over 100 K."}, {"member": "Ir(hfac)(CO)2", "note": "No temperature can be given in rev-vdW-DF2, r²SCAN+rVV10, optB88-vdW and RPBE. In the model all sites are alike, and each fragment and top has the best place that was found, so on this face every site can act as the step's edge, and the terraces have no paths of their own. As the precursor lands, a ligand already lets go of much of its hold on the metal, so its binding includes that, and its first barriers aren't those of the whole molecule. Whether a search finds such a form is partly chance, and can make similar precursors' binding differ by over 2 eV. The precursor's carbon has no sink in the model's main runs, so any that stays shuts the face, and limits the growth by assumption. A lack of deposition by the precursor alone, or a window's upper end, is therefore no sign that it's stable. In the other limit, if its carbon can also become graphite with no barrier, which may be too easy, the precursor alone still stops up to 650 °C in rev-vdW-DF2. Other residues, or fragments that don't reach bare C, can still shut the face, so that is no sign of stability either."}, {"member": "IrCp(CO)2", "note": "No temperature can be given in rev-vdW-DF2, r²SCAN+rVV10 and RPBE. In the model all sites are alike, and each fragment and top has the best place that was found, so on this face every site can act as the step's edge, and the terraces have no paths of their own. As the precursor lands, a ligand already lets go of much of its hold on the metal, so its binding includes that, and its first barriers aren't those of the whole molecule. Whether a search finds such a form is partly chance, and can make similar precursors' binding differ by over 2 eV. The precursor's carbon has no sink in the model's main runs, so any that stays shuts the face, and limits the growth by assumption. A lack of deposition by the precursor alone, or a window's upper end, is therefore no sign that it's stable. In the other limit, if its carbon can also become graphite with no barrier, which may be too easy, the precursor alone first goes on depositing at 425 °C in rev-vdW-DF2. Only bare C atoms and chains become graphite, so any other fragments can jam the face, and delay that by over 100 K.", "optB88-vdW": 773.0}, {"member": "IrF6", "note": "None up to 923 K in rev-vdW-DF2, r²SCAN+rVV10, optB88-vdW and RPBE. In the model all sites are alike, and each fragment and top has the best place that was found, so on this face every site can act as the step's edge, and the terraces have no paths of their own."}]}, {"quantity": "the lowest temperature at which one dose of the precursor by itself leaves a C atom a nm² in broken ligands, in K", "methods_and_checks": ["Our own mean-field simulations of thermal ALD on one face of the film, every 25 °C from 50 to 650 °C, with rate constants from plane-wave DFT: rev-vdW-DF2's structures and vibrations, and each functional's single points. Doses are 10 Pa of the precursor for 2 s and 100 Pa of each co-reactant for 10 s. optB88-vdW is close kin to rev-vdW-DF2, and RPBE has no dispersion, which can give a molecule a false barrier to landing. The model has only the film's own surface and buries free carbon only where a quantity says so, so it can miss the decomposition that ends a real window. It assumes that by-products never return, so that an uphill cycle can run, that a dose of Si or B limits itself, and that just one layer of a compound film can react in a cycle, and mixes freely. It also assumes that H and a co-reactant's own species don't crowd the precursor's, though in DFT's layers they do. Many windows rest on that, so a note gives rev-vdW-DF2's value with shared crowding where it differs. Each cycle has its own list of steps, whose choice can change a carbon-bearing precursor's growth hundreds of times, and decide whether there is any. A full layer can jam, since a step's products need their whole size in it, which can give a false lack of growth. Growth can be very sensitive to those sizes: making one residue 7% smaller cut one cycle's a hundredfold, and giving fragments that differ only in H their own sizes, in place of one, moved some onsets by over 200 K, in several functionals alike. Growth counts as the film's where it's near its composition, the precursor doesn't go on depositing with its residues, and no one foreign solid stays favoured, with over one atom a nm² of its foreign elements on the face, through all the doses (in unlimited growth, the precursor's) of the last cycle, or of most of the last ones where they swing. One usually is after some dose, so a real film may be impure. Growth doesn't count as self-limited where a longer dose of the precursor, or of a co-reactant with Al or Zn, was found to raise the deposit steeply, to several layers. All four functionals put every checked deposition from a halide, a carbonyl or RuO4 too far uphill, by about half of its enthalpy's mean size, so a lack of growth, or etching, may be false even where they agree. This model missed our pass mark against published processes (70% of each outcome right, and temperatures within 50 K, better than guessing their median and 75% in order). So did an earlier version, whose cases guided its changes. It ran at its own doses, on flat faces, and is fitted to no case, but wasn't built blind to any. Growth counted, self-limited or not, at any temperature that the paper tried, unless one foreign solid stayed favoured. The figures are rev-vdW-DF2's. Its new cases are too few for a pass. Of 6 processes that grew the metal, it grew it in 3, but all of those are just old cases with one more dose. In 6 that grew an oxide or a nitride, it grew no metal, but nothing else either. For 7 precursors, its temperatures of decomposition were a mean 219 K from the published ones (42% of the absolute temperature; +162 K with its sign), or 120 K (23%; +40 K) if their carbon can become graphite, against 85 K for guessing their median. Many of the published ones are only upper bounds, and one is disputed. On the old cases, which are no test of the changes, it grew the metal in 19 of the 24 that did (RPBE in 4, and rev-vdW-DF2 in 2 if every adsorbate crowds every other), and wrongly in 3 of the 11 that didn't. It was off by 78 K (16%; +58 K) in 18 lowest reported temperatures of growth, against 47 K for guessing, and by 267 K (50%; +255 K) in 8 of decomposition, or 126 K (24%; +37 K) with graphite, against 86 K. Temperatures outside 50 to 650 °C count as those ends, and without graphite 9 of the 15 precursors didn't decompose below 650 °C. Most of the processes that grew the metal burn the ligands of Ru, Rh or Ir, and none confirms the model's growth from a chloride, or of a silicide or an aluminide. The model also missed our pass mark on published processes for Co, Cu, Ni, Pt, W and four nitrides, with no silicide or aluminide among them. They were listed beforehand, but the model was then changed after runs on closely related cycles, and a few weren't calculated. In rev-vdW-DF2 it grew the metal in 13 of 15 that did (7 if every adsorbate crowds every other, and 4 in RPBE), though two of those were only a Cu precursor's own decomposition. The count stayed at 13 until more of nitrogen's steps were added, which made it 14, but that came after these results had been seen, so the gain is no test. It grew the metal in just 2 of 12 more that had been set aside as poorer tests. It grew a conducting nitride in 2 of 10 that did, and only from 450 °C. Of 28 that gave an oxide, another nitride or nothing, it wrongly grew the conductor in 11 (4 with that crowding), and nothing in 14. With O₂ or O₃ as the only co-reactant, all 12 processes of Co, Cu, Ni and W really gave oxides, but it gave the metal in 7. It was off by a mean 122 K (23% of the absolute temperature; +89 K with its sign) in 11 lowest reported temperatures of growth, most of all on the nitrides, against 79 K for guessing their median. In 11 temperatures of decomposition, many only bounds and none on Cu or Ni, it was off by 264 K (51%; +264 K), or 135 K (26%; +84 K) with graphite, against 66 K. Those figures count as 650 °C the 2 that didn't grow below that, and the 7 that didn't decompose (1 with graphite)."], "members": [{"member": "Ir(C2H4)2(acac)", "note": "Perhaps lower in rev-vdW-DF2, r²SCAN+rVV10, optB88-vdW and RPBE. In the model all sites are alike, and each fragment and top has the best place that was found, so on this face every site can act as the step's edge, and the terraces have no paths of their own. The precursor's carbon has no sink in the model's main runs, so any that stays shuts the face, and limits the growth by assumption. A lack of deposition by the precursor alone, or a window's upper end, is therefore no sign that it's stable. In the other limit, if its carbon can also become graphite with no barrier, which may be too easy, the precursor alone first goes on depositing at 200 °C in rev-vdW-DF2. Only bare C atoms and chains become graphite, so any other fragments can jam the face, and delay that by over 100 K.", "rev-vdW-DF2": 323.0, "r²SCAN+rVV10": 323.0, "optB88-vdW": 323.0, "RPBE": 323.0}, {"member": "Ir(C2H4)2Cp", "note": "Perhaps lower in rev-vdW-DF2, r²SCAN+rVV10, optB88-vdW and RPBE. In the model all sites are alike, and each fragment and top has the best place that was found, so on this face every site can act as the step's edge, and the terraces have no paths of their own. As the precursor lands, a ligand already lets go of much of its hold on the metal, so its binding includes that, and its first barriers aren't those of the whole molecule. Whether a search finds such a form is partly chance, and can make similar precursors' binding differ by over 2 eV. The precursor's carbon has no sink in the model's main runs, so any that stays shuts the face, and limits the growth by assumption. A lack of deposition by the precursor alone, or a window's upper end, is therefore no sign that it's stable. In the other limit, if its carbon can also become graphite with no barrier, which may be too easy, the precursor alone first goes on depositing at 400 °C in rev-vdW-DF2. Only bare C atoms and chains become graphite, so any other fragments can jam the face, and delay that by over 100 K.", "rev-vdW-DF2": 323.0, "r²SCAN+rVV10": 323.0, "optB88-vdW": 323.0, "RPBE": 323.0}, {"member": "Ir(CH2CHCH2)(CO)3", "note": "Perhaps lower in RPBE. With shared crowding, 323 K. In the model all sites are alike, and each fragment and top has the best place that was found, so on this face every site can act as the step's edge, and the terraces have no paths of their own. As the precursor lands, a ligand already lets go of much of its hold on the metal, so its binding includes that, and its first barriers aren't those of the whole molecule. Whether a search finds such a form is partly chance, and can make similar precursors' binding differ by over 2 eV. The precursor's carbon has no sink in the model's main runs, so any that stays shuts the face, and limits the growth by assumption. A lack of deposition by the precursor alone, or a window's upper end, is therefore no sign that it's stable. In the other limit, if its carbon can also become graphite with no barrier, which may be too easy, the precursor alone first goes on depositing at 50 °C in rev-vdW-DF2. Only bare C atoms and chains become graphite, so any other fragments can jam the face, and delay that by over 100 K.", "rev-vdW-DF2": 373.0, "r²SCAN+rVV10": 348.0, "optB88-vdW": 398.0, "RPBE": 323.0}, {"member": "Ir(CH2CHCH2)3", "note": "Perhaps lower in rev-vdW-DF2, r²SCAN+rVV10, optB88-vdW and RPBE. In the model all sites are alike, and each fragment and top has the best place that was found, so on this face every site can act as the step's edge, and the terraces have no paths of their own. As the precursor lands, a ligand already lets go of much of its hold on the metal, so its binding includes that, and its first barriers aren't those of the whole molecule. Whether a search finds such a form is partly chance, and can make similar precursors' binding differ by over 2 eV. The precursor's carbon has no sink in the model's main runs, so any that stays shuts the face, and limits the growth by assumption. A lack of deposition by the precursor alone, or a window's upper end, is therefore no sign that it's stable. In the other limit, if its carbon can also become graphite with no barrier, which may be too easy, the precursor alone first goes on depositing at 50 °C in rev-vdW-DF2. Only bare C atoms and chains become graphite, so any other fragments can jam the face, and delay that by over 100 K.", "rev-vdW-DF2": 323.0, "r²SCAN+rVV10": 323.0, "optB88-vdW": 323.0, "RPBE": 323.0}, {"member": "Ir(CH2CHCHCH2)Cp", "note": "Perhaps lower in rev-vdW-DF2, r²SCAN+rVV10, optB88-vdW and RPBE. In the model all sites are alike, and each fragment and top has the best place that was found, so on this face every site can act as the step's edge, and the terraces have no paths of their own. As the precursor lands, a ligand already lets go of much of its hold on the metal, so its binding includes that, and its first barriers aren't those of the whole molecule. Whether a search finds such a form is partly chance, and can make similar precursors' binding differ by over 2 eV. The precursor's carbon has no sink in the model's main runs, so any that stays shuts the face, and limits the growth by assumption. A lack of deposition by the precursor alone, or a window's upper end, is therefore no sign that it's stable. In the other limit, if its carbon can also become graphite with no barrier, which may be too easy, the precursor alone first goes on depositing at 375 °C in rev-vdW-DF2. Only bare C atoms and chains become graphite, so any other fragments can jam the face, and delay that by over 100 K.", "rev-vdW-DF2": 323.0, "r²SCAN+rVV10": 323.0, "optB88-vdW": 323.0, "RPBE": 323.0}, {"member": "Ir(EtCp)(chd)", "note": "Perhaps lower in rev-vdW-DF2, r²SCAN+rVV10, optB88-vdW and RPBE. In the model all sites are alike, and each fragment and top has the best place that was found, so on this face every site can act as the step's edge, and the terraces have no paths of their own. As the precursor lands, a ligand already lets go of much of its hold on the metal, so its binding includes that, and its first barriers aren't those of the whole molecule. Whether a search finds such a form is partly chance, and can make similar precursors' binding differ by over 2 eV. The precursor's carbon has no sink in the model's main runs, so any that stays shuts the face, and limits the growth by assumption. A lack of deposition by the precursor alone, or a window's upper end, is therefore no sign that it's stable. In the other limit, if its carbon can also become graphite with no barrier, which may be too easy, the precursor alone first goes on depositing at 50 °C in rev-vdW-DF2. Only bare C atoms and chains become graphite, so any other fragments can jam the face, and delay that by over 100 K.", "rev-vdW-DF2": 323.0, "r²SCAN+rVV10": 323.0, "optB88-vdW": 323.0, "RPBE": 323.0}, {"member": "Ir(EtCp)(cod)", "note": "Perhaps lower in rev-vdW-DF2, r²SCAN+rVV10, optB88-vdW and RPBE. In the model all sites are alike, and each fragment and top has the best place that was found, so on this face every site can act as the step's edge, and the terraces have no paths of their own. As the precursor lands, a ligand already lets go of much of its hold on the metal, so its binding includes that, and its first barriers aren't those of the whole molecule. Whether a search finds such a form is partly chance, and can make similar precursors' binding differ by over 2 eV. The precursor's carbon has no sink in the model's main runs, so any that stays shuts the face, and limits the growth by assumption. A lack of deposition by the precursor alone, or a window's upper end, is therefore no sign that it's stable. In the other limit, if its carbon can also become graphite with no barrier, which may be too easy, the precursor alone first goes on depositing at 375 °C in rev-vdW-DF2. Only bare C atoms and chains become graphite, so any other fragments can jam the face, and delay that by over 100 K.", "rev-vdW-DF2": 323.0, "r²SCAN+rVV10": 323.0, "optB88-vdW": 323.0, "RPBE": 323.0}, {"member": "Ir(MeCp)(chd)", "note": "Perhaps lower in rev-vdW-DF2, r²SCAN+rVV10, optB88-vdW and RPBE. In the model all sites are alike, and each fragment and top has the best place that was found, so on this face every site can act as the step's edge, and the terraces have no paths of their own. As the precursor lands, a ligand already lets go of much of its hold on the metal, so its binding includes that, and its first barriers aren't those of the whole molecule. Whether a search finds such a form is partly chance, and can make similar precursors' binding differ by over 2 eV. The precursor's carbon has no sink in the model's main runs, so any that stays shuts the face, and limits the growth by assumption. A lack of deposition by the precursor alone, or a window's upper end, is therefore no sign that it's stable. In the other limit, if its carbon can also become graphite with no barrier, which may be too easy, the precursor alone first goes on depositing at 75 °C in rev-vdW-DF2. Only bare C atoms and chains become graphite, so any other fragments can jam the face, and delay that by over 100 K.", "rev-vdW-DF2": 323.0, "r²SCAN+rVV10": 323.0, "optB88-vdW": 323.0, "RPBE": 323.0}, {"member": "Ir(MeCp)(cod)", "note": "Perhaps lower in rev-vdW-DF2, r²SCAN+rVV10, optB88-vdW and RPBE. In the model all sites are alike, and each fragment and top has the best place that was found, so on this face every site can act as the step's edge, and the terraces have no paths of their own. As the precursor lands, a ligand already lets go of much of its hold on the metal, so its binding includes that, and its first barriers aren't those of the whole molecule. Whether a search finds such a form is partly chance, and can make similar precursors' binding differ by over 2 eV. The precursor's carbon has no sink in the model's main runs, so any that stays shuts the face, and limits the growth by assumption. A lack of deposition by the precursor alone, or a window's upper end, is therefore no sign that it's stable. In the other limit, if its carbon can also become graphite with no barrier, which may be too easy, the precursor alone first goes on depositing at 375 °C in rev-vdW-DF2. Only bare C atoms and chains become graphite, so any other fragments can jam the face, and delay that by over 100 K.", "rev-vdW-DF2": 323.0, "r²SCAN+rVV10": 323.0, "optB88-vdW": 323.0, "RPBE": 323.0}, {"member": "Ir(acac)(CO)2", "note": "Perhaps lower in rev-vdW-DF2, r²SCAN+rVV10, optB88-vdW and RPBE. In the model all sites are alike, and each fragment and top has the best place that was found, so on this face every site can act as the step's edge, and the terraces have no paths of their own. As the precursor lands, a ligand already lets go of much of its hold on the metal, so its binding includes that, and its first barriers aren't those of the whole molecule. Whether a search finds such a form is partly chance, and can make similar precursors' binding differ by over 2 eV. The precursor's carbon has no sink in the model's main runs, so any that stays shuts the face, and limits the growth by assumption. A lack of deposition by the precursor alone, or a window's upper end, is therefore no sign that it's stable. In the other limit, if its carbon can also become graphite with no barrier, which may be too easy, the precursor alone first goes on depositing at 200 °C in rev-vdW-DF2. Only bare C atoms and chains become graphite, so any other fragments can jam the face, and delay that by over 100 K.", "rev-vdW-DF2": 323.0, "r²SCAN+rVV10": 323.0, "optB88-vdW": 323.0, "RPBE": 323.0}, {"member": "Ir(acac)3", "note": "None up to 923 K in RPBE. Perhaps lower in rev-vdW-DF2, r²SCAN+rVV10 and optB88-vdW. In the model all sites are alike, and each fragment and top has the best place that was found, so on this face every site can act as the step's edge, and the terraces have no paths of their own. The precursor's carbon has no sink in the model's main runs, so any that stays shuts the face, and limits the growth by assumption. A lack of deposition by the precursor alone, or a window's upper end, is therefore no sign that it's stable. In the other limit, if its carbon can also become graphite with no barrier, which may be too easy, the precursor alone first goes on depositing at 250 °C in rev-vdW-DF2. Only bare C atoms and chains become graphite, so any other fragments can jam the face, and delay that by over 100 K.", "rev-vdW-DF2": 323.0, "r²SCAN+rVV10": 323.0, "optB88-vdW": 323.0}, {"member": "Ir(cod)Cp", "note": "Perhaps lower in rev-vdW-DF2, r²SCAN+rVV10, optB88-vdW and RPBE. In the model all sites are alike, and each fragment and top has the best place that was found, so on this face every site can act as the step's edge, and the terraces have no paths of their own. As the precursor lands, a ligand already lets go of much of its hold on the metal, so its binding includes that, and its first barriers aren't those of the whole molecule. Whether a search finds such a form is partly chance, and can make similar precursors' binding differ by over 2 eV. The precursor's carbon has no sink in the model's main runs, so any that stays shuts the face, and limits the growth by assumption. A lack of deposition by the precursor alone, or a window's upper end, is therefore no sign that it's stable. In the other limit, if its carbon can also become graphite with no barrier, which may be too easy, the precursor alone first goes on depositing at 400 °C in rev-vdW-DF2. Only bare C atoms and chains become graphite, so any other fragments can jam the face, and delay that by over 100 K.", "rev-vdW-DF2": 323.0, "r²SCAN+rVV10": 323.0, "optB88-vdW": 323.0, "RPBE": 323.0}, {"member": "Ir(hfac)(CO)2", "note": "Perhaps lower in rev-vdW-DF2, r²SCAN+rVV10, optB88-vdW and RPBE. In the model all sites are alike, and each fragment and top has the best place that was found, so on this face every site can act as the step's edge, and the terraces have no paths of their own. As the precursor lands, a ligand already lets go of much of its hold on the metal, so its binding includes that, and its first barriers aren't those of the whole molecule. Whether a search finds such a form is partly chance, and can make similar precursors' binding differ by over 2 eV. The precursor's carbon has no sink in the model's main runs, so any that stays shuts the face, and limits the growth by assumption. A lack of deposition by the precursor alone, or a window's upper end, is therefore no sign that it's stable. In the other limit, if its carbon can also become graphite with no barrier, which may be too easy, the precursor alone still stops up to 650 °C in rev-vdW-DF2. Other residues, or fragments that don't reach bare C, can still shut the face, so that is no sign of stability either.", "rev-vdW-DF2": 323.0, "r²SCAN+rVV10": 323.0, "optB88-vdW": 323.0, "RPBE": 323.0}, {"member": "IrCp(CO)2", "note": "Perhaps lower in rev-vdW-DF2, r²SCAN+rVV10, optB88-vdW and RPBE. In the model all sites are alike, and each fragment and top has the best place that was found, so on this face every site can act as the step's edge, and the terraces have no paths of their own. As the precursor lands, a ligand already lets go of much of its hold on the metal, so its binding includes that, and its first barriers aren't those of the whole molecule. Whether a search finds such a form is partly chance, and can make similar precursors' binding differ by over 2 eV. The precursor's carbon has no sink in the model's main runs, so any that stays shuts the face, and limits the growth by assumption. A lack of deposition by the precursor alone, or a window's upper end, is therefore no sign that it's stable. In the other limit, if its carbon can also become graphite with no barrier, which may be too easy, the precursor alone first goes on depositing at 425 °C in rev-vdW-DF2. Only bare C atoms and chains become graphite, so any other fragments can jam the face, and delay that by over 100 K.", "rev-vdW-DF2": 323.0, "r²SCAN+rVV10": 323.0, "optB88-vdW": 323.0, "RPBE": 323.0}], "agreement": {"all methods but RPBE": {"on_each_member's_sign": {"agree": 14, "disagree": 0}, "on_each_pair's_order": {"agree": 0, "disagree": 0, "too_close_to_tell": 91}}, "all methods": {"on_each_member's_sign": {"agree": 14, "disagree": 0}, "on_each_pair's_order": {"agree": 0, "disagree": 0, "too_close_to_tell": 91}}, "r²SCAN+rVV10 against rev-vdW-DF2": {"on_each_member's_sign": {"agree": 14, "disagree": 0}, "on_each_pair's_order": {"agree": 0, "disagree": 0, "too_close_to_tell": 91}, "mean_difference": -1.79, "mean_absolute_difference_as_percent_of_the_mean_size": 0.5, "mean_absolute_difference_in_changes_between_members_as_percent_of_their_mean_size": null}, "optB88-vdW against rev-vdW-DF2": {"on_each_member's_sign": {"agree": 14, "disagree": 0}, "on_each_pair's_order": {"agree": 13, "disagree": 0, "too_close_to_tell": 78}, "mean_difference": 1.79, "mean_absolute_difference_as_percent_of_the_mean_size": 0.5, "mean_absolute_difference_in_changes_between_members_as_percent_of_their_mean_size": null}, "RPBE against rev-vdW-DF2": {"on_each_member's_sign": {"agree": 13, "disagree": 0}, "on_each_pair's_order": {"agree": 0, "disagree": 0, "too_close_to_tell": 78}, "mean_difference": -3.85, "mean_absolute_difference_as_percent_of_the_mean_size": 1.2, "mean_absolute_difference_in_changes_between_members_as_percent_of_their_mean_size": null}}}, {"quantity": "the lowest temperature at which the precursor by itself goes on depositing if its carbon can also become graphite with no barrier, in K", "methods_and_checks": ["Our own mean-field simulations of thermal ALD on one face of the film, every 25 °C from 50 to 650 °C, with rate constants from plane-wave DFT: rev-vdW-DF2's structures and vibrations, and each functional's single points. Doses are 10 Pa of the precursor for 2 s and 100 Pa of each co-reactant for 10 s. optB88-vdW is close kin to rev-vdW-DF2, and RPBE has no dispersion, which can give a molecule a false barrier to landing. The model has only the film's own surface and buries free carbon only where a quantity says so, so it can miss the decomposition that ends a real window. It assumes that by-products never return, so that an uphill cycle can run, that a dose of Si or B limits itself, and that just one layer of a compound film can react in a cycle, and mixes freely. It also assumes that H and a co-reactant's own species don't crowd the precursor's, though in DFT's layers they do. Many windows rest on that, so a note gives rev-vdW-DF2's value with shared crowding where it differs. Each cycle has its own list of steps, whose choice can change a carbon-bearing precursor's growth hundreds of times, and decide whether there is any. A full layer can jam, since a step's products need their whole size in it, which can give a false lack of growth. Growth can be very sensitive to those sizes: making one residue 7% smaller cut one cycle's a hundredfold, and giving fragments that differ only in H their own sizes, in place of one, moved some onsets by over 200 K, in several functionals alike. Growth counts as the film's where it's near its composition, the precursor doesn't go on depositing with its residues, and no one foreign solid stays favoured, with over one atom a nm² of its foreign elements on the face, through all the doses (in unlimited growth, the precursor's) of the last cycle, or of most of the last ones where they swing. One usually is after some dose, so a real film may be impure. Growth doesn't count as self-limited where a longer dose of the precursor, or of a co-reactant with Al or Zn, was found to raise the deposit steeply, to several layers. All four functionals put every checked deposition from a halide, a carbonyl or RuO4 too far uphill, by about half of its enthalpy's mean size, so a lack of growth, or etching, may be false even where they agree. This model missed our pass mark against published processes (70% of each outcome right, and temperatures within 50 K, better than guessing their median and 75% in order). So did an earlier version, whose cases guided its changes. It ran at its own doses, on flat faces, and is fitted to no case, but wasn't built blind to any. Growth counted, self-limited or not, at any temperature that the paper tried, unless one foreign solid stayed favoured. The figures are rev-vdW-DF2's. Its new cases are too few for a pass. Of 6 processes that grew the metal, it grew it in 3, but all of those are just old cases with one more dose. In 6 that grew an oxide or a nitride, it grew no metal, but nothing else either. For 7 precursors, its temperatures of decomposition were a mean 219 K from the published ones (42% of the absolute temperature; +162 K with its sign), or 120 K (23%; +40 K) if their carbon can become graphite, against 85 K for guessing their median. Many of the published ones are only upper bounds, and one is disputed. On the old cases, which are no test of the changes, it grew the metal in 19 of the 24 that did (RPBE in 4, and rev-vdW-DF2 in 2 if every adsorbate crowds every other), and wrongly in 3 of the 11 that didn't. It was off by 78 K (16%; +58 K) in 18 lowest reported temperatures of growth, against 47 K for guessing, and by 267 K (50%; +255 K) in 8 of decomposition, or 126 K (24%; +37 K) with graphite, against 86 K. Temperatures outside 50 to 650 °C count as those ends, and without graphite 9 of the 15 precursors didn't decompose below 650 °C. Most of the processes that grew the metal burn the ligands of Ru, Rh or Ir, and none confirms the model's growth from a chloride, or of a silicide or an aluminide. The model also missed our pass mark on published processes for Co, Cu, Ni, Pt, W and four nitrides, with no silicide or aluminide among them. They were listed beforehand, but the model was then changed after runs on closely related cycles, and a few weren't calculated. In rev-vdW-DF2 it grew the metal in 13 of 15 that did (7 if every adsorbate crowds every other, and 4 in RPBE), though two of those were only a Cu precursor's own decomposition. The count stayed at 13 until more of nitrogen's steps were added, which made it 14, but that came after these results had been seen, so the gain is no test. It grew the metal in just 2 of 12 more that had been set aside as poorer tests. It grew a conducting nitride in 2 of 10 that did, and only from 450 °C. Of 28 that gave an oxide, another nitride or nothing, it wrongly grew the conductor in 11 (4 with that crowding), and nothing in 14. With O₂ or O₃ as the only co-reactant, all 12 processes of Co, Cu, Ni and W really gave oxides, but it gave the metal in 7. It was off by a mean 122 K (23% of the absolute temperature; +89 K with its sign) in 11 lowest reported temperatures of growth, most of all on the nitrides, against 79 K for guessing their median. In 11 temperatures of decomposition, many only bounds and none on Cu or Ni, it was off by 264 K (51%; +264 K), or 135 K (26%; +84 K) with graphite, against 66 K. Those figures count as 650 °C the 2 that didn't grow below that, and the 7 that didn't decompose (1 with graphite)."], "members": [{"member": "Ir(C2H4)2(acac)", "note": "In the model all sites are alike, and each fragment and top has the best place that was found, so on this face every site can act as the step's edge, and the terraces have no paths of their own. The precursor's carbon has no sink in the model's main runs, so any that stays shuts the face, and limits the growth by assumption. A lack of deposition by the precursor alone, or a window's upper end, is therefore no sign that it's stable. In the other limit, if its carbon can also become graphite with no barrier, which may be too easy, the precursor alone first goes on depositing at 200 °C in rev-vdW-DF2. Only bare C atoms and chains become graphite, so any other fragments can jam the face, and delay that by over 100 K.", "rev-vdW-DF2": 473.0, "r²SCAN+rVV10": 498.0, "optB88-vdW": 498.0, "RPBE": 573.0}, {"member": "Ir(C2H4)2Cp", "note": "Perhaps lower in r²SCAN+rVV10. In the model all sites are alike, and each fragment and top has the best place that was found, so on this face every site can act as the step's edge, and the terraces have no paths of their own. As the precursor lands, a ligand already lets go of much of its hold on the metal, so its binding includes that, and its first barriers aren't those of the whole molecule. Whether a search finds such a form is partly chance, and can make similar precursors' binding differ by over 2 eV. The precursor's carbon has no sink in the model's main runs, so any that stays shuts the face, and limits the growth by assumption. A lack of deposition by the precursor alone, or a window's upper end, is therefore no sign that it's stable. In the other limit, if its carbon can also become graphite with no barrier, which may be too easy, the precursor alone first goes on depositing at 400 °C in rev-vdW-DF2. Only bare C atoms and chains become graphite, so any other fragments can jam the face, and delay that by over 100 K.", "rev-vdW-DF2": 673.0, "r²SCAN+rVV10": 323.0, "optB88-vdW": 673.0, "RPBE": 623.0}, {"member": "Ir(CH2CHCH2)(CO)3", "note": "Perhaps lower in rev-vdW-DF2 and optB88-vdW. With shared crowding, 348 K. In the model all sites are alike, and each fragment and top has the best place that was found, so on this face every site can act as the step's edge, and the terraces have no paths of their own. As the precursor lands, a ligand already lets go of much of its hold on the metal, so its binding includes that, and its first barriers aren't those of the whole molecule. Whether a search finds such a form is partly chance, and can make similar precursors' binding differ by over 2 eV. The precursor's carbon has no sink in the model's main runs, so any that stays shuts the face, and limits the growth by assumption. A lack of deposition by the precursor alone, or a window's upper end, is therefore no sign that it's stable. In the other limit, if its carbon can also become graphite with no barrier, which may be too easy, the precursor alone first goes on depositing at 50 °C in rev-vdW-DF2. Only bare C atoms and chains become graphite, so any other fragments can jam the face, and delay that by over 100 K.", "rev-vdW-DF2": 323.0, "r²SCAN+rVV10": 348.0, "optB88-vdW": 323.0, "RPBE": 498.0}, {"member": "Ir(CH2CHCH2)3", "note": "Perhaps lower in rev-vdW-DF2, r²SCAN+rVV10 and optB88-vdW. In the model all sites are alike, and each fragment and top has the best place that was found, so on this face every site can act as the step's edge, and the terraces have no paths of their own. As the precursor lands, a ligand already lets go of much of its hold on the metal, so its binding includes that, and its first barriers aren't those of the whole molecule. Whether a search finds such a form is partly chance, and can make similar precursors' binding differ by over 2 eV. The precursor's carbon has no sink in the model's main runs, so any that stays shuts the face, and limits the growth by assumption. A lack of deposition by the precursor alone, or a window's upper end, is therefore no sign that it's stable. In the other limit, if its carbon can also become graphite with no barrier, which may be too easy, the precursor alone first goes on depositing at 50 °C in rev-vdW-DF2. Only bare C atoms and chains become graphite, so any other fragments can jam the face, and delay that by over 100 K.", "rev-vdW-DF2": 323.0, "r²SCAN+rVV10": 323.0, "optB88-vdW": 323.0, "RPBE": 523.0}, {"member": "Ir(CH2CHCHCH2)Cp", "note": "In the model all sites are alike, and each fragment and top has the best place that was found, so on this face every site can act as the step's edge, and the terraces have no paths of their own. As the precursor lands, a ligand already lets go of much of its hold on the metal, so its binding includes that, and its first barriers aren't those of the whole molecule. Whether a search finds such a form is partly chance, and can make similar precursors' binding differ by over 2 eV. The precursor's carbon has no sink in the model's main runs, so any that stays shuts the face, and limits the growth by assumption. A lack of deposition by the precursor alone, or a window's upper end, is therefore no sign that it's stable. In the other limit, if its carbon can also become graphite with no barrier, which may be too easy, the precursor alone first goes on depositing at 375 °C in rev-vdW-DF2. Only bare C atoms and chains become graphite, so any other fragments can jam the face, and delay that by over 100 K.", "rev-vdW-DF2": 648.0, "r²SCAN+rVV10": 673.0, "optB88-vdW": 623.0}, {"member": "Ir(EtCp)(chd)", "note": "Perhaps lower in rev-vdW-DF2 and optB88-vdW. In the model all sites are alike, and each fragment and top has the best place that was found, so on this face every site can act as the step's edge, and the terraces have no paths of their own. As the precursor lands, a ligand already lets go of much of its hold on the metal, so its binding includes that, and its first barriers aren't those of the whole molecule. Whether a search finds such a form is partly chance, and can make similar precursors' binding differ by over 2 eV. The precursor's carbon has no sink in the model's main runs, so any that stays shuts the face, and limits the growth by assumption. A lack of deposition by the precursor alone, or a window's upper end, is therefore no sign that it's stable. In the other limit, if its carbon can also become graphite with no barrier, which may be too easy, the precursor alone first goes on depositing at 50 °C in rev-vdW-DF2. Only bare C atoms and chains become graphite, so any other fragments can jam the face, and delay that by over 100 K.", "rev-vdW-DF2": 323.0, "r²SCAN+rVV10": 748.0, "optB88-vdW": 323.0, "RPBE": 398.0}, {"member": "Ir(EtCp)(cod)", "note": "In the model all sites are alike, and each fragment and top has the best place that was found, so on this face every site can act as the step's edge, and the terraces have no paths of their own. As the precursor lands, a ligand already lets go of much of its hold on the metal, so its binding includes that, and its first barriers aren't those of the whole molecule. Whether a search finds such a form is partly chance, and can make similar precursors' binding differ by over 2 eV. The precursor's carbon has no sink in the model's main runs, so any that stays shuts the face, and limits the growth by assumption. A lack of deposition by the precursor alone, or a window's upper end, is therefore no sign that it's stable. In the other limit, if its carbon can also become graphite with no barrier, which may be too easy, the precursor alone first goes on depositing at 375 °C in rev-vdW-DF2. Only bare C atoms and chains become graphite, so any other fragments can jam the face, and delay that by over 100 K.", "rev-vdW-DF2": 648.0, "r²SCAN+rVV10": 673.0, "optB88-vdW": 673.0, "RPBE": 673.0}, {"member": "Ir(MeCp)(chd)", "note": "In the model all sites are alike, and each fragment and top has the best place that was found, so on this face every site can act as the step's edge, and the terraces have no paths of their own. As the precursor lands, a ligand already lets go of much of its hold on the metal, so its binding includes that, and its first barriers aren't those of the whole molecule. Whether a search finds such a form is partly chance, and can make similar precursors' binding differ by over 2 eV. The precursor's carbon has no sink in the model's main runs, so any that stays shuts the face, and limits the growth by assumption. A lack of deposition by the precursor alone, or a window's upper end, is therefore no sign that it's stable. In the other limit, if its carbon can also become graphite with no barrier, which may be too easy, the precursor alone first goes on depositing at 75 °C in rev-vdW-DF2. Only bare C atoms and chains become graphite, so any other fragments can jam the face, and delay that by over 100 K.", "rev-vdW-DF2": 348.0, "r²SCAN+rVV10": 373.0, "optB88-vdW": 348.0, "RPBE": 498.0}, {"member": "Ir(MeCp)(cod)", "note": "In the model all sites are alike, and each fragment and top has the best place that was found, so on this face every site can act as the step's edge, and the terraces have no paths of their own. As the precursor lands, a ligand already lets go of much of its hold on the metal, so its binding includes that, and its first barriers aren't those of the whole molecule. Whether a search finds such a form is partly chance, and can make similar precursors' binding differ by over 2 eV. The precursor's carbon has no sink in the model's main runs, so any that stays shuts the face, and limits the growth by assumption. A lack of deposition by the precursor alone, or a window's upper end, is therefore no sign that it's stable. In the other limit, if its carbon can also become graphite with no barrier, which may be too easy, the precursor alone first goes on depositing at 375 °C in rev-vdW-DF2. Only bare C atoms and chains become graphite, so any other fragments can jam the face, and delay that by over 100 K.", "rev-vdW-DF2": 648.0, "r²SCAN+rVV10": 673.0, "optB88-vdW": 648.0}, {"member": "Ir(acac)(CO)2", "note": "In the model all sites are alike, and each fragment and top has the best place that was found, so on this face every site can act as the step's edge, and the terraces have no paths of their own. As the precursor lands, a ligand already lets go of much of its hold on the metal, so its binding includes that, and its first barriers aren't those of the whole molecule. Whether a search finds such a form is partly chance, and can make similar precursors' binding differ by over 2 eV. The precursor's carbon has no sink in the model's main runs, so any that stays shuts the face, and limits the growth by assumption. A lack of deposition by the precursor alone, or a window's upper end, is therefore no sign that it's stable. In the other limit, if its carbon can also become graphite with no barrier, which may be too easy, the precursor alone first goes on depositing at 200 °C in rev-vdW-DF2. Only bare C atoms and chains become graphite, so any other fragments can jam the face, and delay that by over 100 K.", "rev-vdW-DF2": 473.0, "r²SCAN+rVV10": 498.0, "optB88-vdW": 498.0, "RPBE": 448.0}, {"member": "Ir(acac)3", "note": "No temperature can be given in RPBE. In the model all sites are alike, and each fragment and top has the best place that was found, so on this face every site can act as the step's edge, and the terraces have no paths of their own. The precursor's carbon has no sink in the model's main runs, so any that stays shuts the face, and limits the growth by assumption. A lack of deposition by the precursor alone, or a window's upper end, is therefore no sign that it's stable. In the other limit, if its carbon can also become graphite with no barrier, which may be too easy, the precursor alone first goes on depositing at 250 °C in rev-vdW-DF2. Only bare C atoms and chains become graphite, so any other fragments can jam the face, and delay that by over 100 K.", "rev-vdW-DF2": 523.0, "optB88-vdW": 498.0}, {"member": "Ir(cod)Cp", "note": "With shared crowding, 648 K. In the model all sites are alike, and each fragment and top has the best place that was found, so on this face every site can act as the step's edge, and the terraces have no paths of their own. As the precursor lands, a ligand already lets go of much of its hold on the metal, so its binding includes that, and its first barriers aren't those of the whole molecule. Whether a search finds such a form is partly chance, and can make similar precursors' binding differ by over 2 eV. The precursor's carbon has no sink in the model's main runs, so any that stays shuts the face, and limits the growth by assumption. A lack of deposition by the precursor alone, or a window's upper end, is therefore no sign that it's stable. In the other limit, if its carbon can also become graphite with no barrier, which may be too easy, the precursor alone first goes on depositing at 400 °C in rev-vdW-DF2. Only bare C atoms and chains become graphite, so any other fragments can jam the face, and delay that by over 100 K.", "rev-vdW-DF2": 673.0, "r²SCAN+rVV10": 673.0, "optB88-vdW": 673.0, "RPBE": 573.0}, {"member": "Ir(hfac)(CO)2", "note": "No temperature can be given in rev-vdW-DF2, optB88-vdW and RPBE. In the model all sites are alike, and each fragment and top has the best place that was found, so on this face every site can act as the step's edge, and the terraces have no paths of their own. As the precursor lands, a ligand already lets go of much of its hold on the metal, so its binding includes that, and its first barriers aren't those of the whole molecule. Whether a search finds such a form is partly chance, and can make similar precursors' binding differ by over 2 eV. The precursor's carbon has no sink in the model's main runs, so any that stays shuts the face, and limits the growth by assumption. A lack of deposition by the precursor alone, or a window's upper end, is therefore no sign that it's stable. In the other limit, if its carbon can also become graphite with no barrier, which may be too easy, the precursor alone still stops up to 650 °C in rev-vdW-DF2. Other residues, or fragments that don't reach bare C, can still shut the face, so that is no sign of stability either.", "r²SCAN+rVV10": 923.0}, {"member": "IrCp(CO)2", "note": "In the model all sites are alike, and each fragment and top has the best place that was found, so on this face every site can act as the step's edge, and the terraces have no paths of their own. As the precursor lands, a ligand already lets go of much of its hold on the metal, so its binding includes that, and its first barriers aren't those of the whole molecule. Whether a search finds such a form is partly chance, and can make similar precursors' binding differ by over 2 eV. The precursor's carbon has no sink in the model's main runs, so any that stays shuts the face, and limits the growth by assumption. A lack of deposition by the precursor alone, or a window's upper end, is therefore no sign that it's stable. In the other limit, if its carbon can also become graphite with no barrier, which may be too easy, the precursor alone first goes on depositing at 425 °C in rev-vdW-DF2. Only bare C atoms and chains become graphite, so any other fragments can jam the face, and delay that by over 100 K.", "rev-vdW-DF2": 698.0, "r²SCAN+rVV10": 698.0, "optB88-vdW": 698.0, "RPBE": 648.0}]}, {"quantity": "the width of the film's window of self-limited growth up to 400 °C, in K (25 for each temperature in it)", "methods_and_checks": ["Our own mean-field simulations of thermal ALD on one face of the film, every 25 °C from 50 to 650 °C, with rate constants from plane-wave DFT: rev-vdW-DF2's structures and vibrations, and each functional's single points. Doses are 10 Pa of the precursor for 2 s and 100 Pa of each co-reactant for 10 s. optB88-vdW is close kin to rev-vdW-DF2, and RPBE has no dispersion, which can give a molecule a false barrier to landing. The model has only the film's own surface and buries free carbon only where a quantity says so, so it can miss the decomposition that ends a real window. It assumes that by-products never return, so that an uphill cycle can run, that a dose of Si or B limits itself, and that just one layer of a compound film can react in a cycle, and mixes freely. It also assumes that H and a co-reactant's own species don't crowd the precursor's, though in DFT's layers they do. Many windows rest on that, so a note gives rev-vdW-DF2's value with shared crowding where it differs. Each cycle has its own list of steps, whose choice can change a carbon-bearing precursor's growth hundreds of times, and decide whether there is any. A full layer can jam, since a step's products need their whole size in it, which can give a false lack of growth. Growth can be very sensitive to those sizes: making one residue 7% smaller cut one cycle's a hundredfold, and giving fragments that differ only in H their own sizes, in place of one, moved some onsets by over 200 K, in several functionals alike. Growth counts as the film's where it's near its composition, the precursor doesn't go on depositing with its residues, and no one foreign solid stays favoured, with over one atom a nm² of its foreign elements on the face, through all the doses (in unlimited growth, the precursor's) of the last cycle, or of most of the last ones where they swing. One usually is after some dose, so a real film may be impure. Growth doesn't count as self-limited where a longer dose of the precursor, or of a co-reactant with Al or Zn, was found to raise the deposit steeply, to several layers. All four functionals put every checked deposition from a halide, a carbonyl or RuO4 too far uphill, by about half of its enthalpy's mean size, so a lack of growth, or etching, may be false even where they agree. This model missed our pass mark against published processes (70% of each outcome right, and temperatures within 50 K, better than guessing their median and 75% in order). So did an earlier version, whose cases guided its changes. It ran at its own doses, on flat faces, and is fitted to no case, but wasn't built blind to any. Growth counted, self-limited or not, at any temperature that the paper tried, unless one foreign solid stayed favoured. The figures are rev-vdW-DF2's. Its new cases are too few for a pass. Of 6 processes that grew the metal, it grew it in 3, but all of those are just old cases with one more dose. In 6 that grew an oxide or a nitride, it grew no metal, but nothing else either. For 7 precursors, its temperatures of decomposition were a mean 219 K from the published ones (42% of the absolute temperature; +162 K with its sign), or 120 K (23%; +40 K) if their carbon can become graphite, against 85 K for guessing their median. Many of the published ones are only upper bounds, and one is disputed. On the old cases, which are no test of the changes, it grew the metal in 19 of the 24 that did (RPBE in 4, and rev-vdW-DF2 in 2 if every adsorbate crowds every other), and wrongly in 3 of the 11 that didn't. It was off by 78 K (16%; +58 K) in 18 lowest reported temperatures of growth, against 47 K for guessing, and by 267 K (50%; +255 K) in 8 of decomposition, or 126 K (24%; +37 K) with graphite, against 86 K. Temperatures outside 50 to 650 °C count as those ends, and without graphite 9 of the 15 precursors didn't decompose below 650 °C. Most of the processes that grew the metal burn the ligands of Ru, Rh or Ir, and none confirms the model's growth from a chloride, or of a silicide or an aluminide. The model also missed our pass mark on published processes for Co, Cu, Ni, Pt, W and four nitrides, with no silicide or aluminide among them. They were listed beforehand, but the model was then changed after runs on closely related cycles, and a few weren't calculated. In rev-vdW-DF2 it grew the metal in 13 of 15 that did (7 if every adsorbate crowds every other, and 4 in RPBE), though two of those were only a Cu precursor's own decomposition. The count stayed at 13 until more of nitrogen's steps were added, which made it 14, but that came after these results had been seen, so the gain is no test. It grew the metal in just 2 of 12 more that had been set aside as poorer tests. It grew a conducting nitride in 2 of 10 that did, and only from 450 °C. Of 28 that gave an oxide, another nitride or nothing, it wrongly grew the conductor in 11 (4 with that crowding), and nothing in 14. With O₂ or O₃ as the only co-reactant, all 12 processes of Co, Cu, Ni and W really gave oxides, but it gave the metal in 7. It was off by a mean 122 K (23% of the absolute temperature; +89 K with its sign) in 11 lowest reported temperatures of growth, most of all on the nitrides, against 79 K for guessing their median. In 11 temperatures of decomposition, many only bounds and none on Cu or Ni, it was off by 264 K (51%; +264 K), or 135 K (26%; +84 K) with graphite, against 66 K. Those figures count as 650 °C the 2 that didn't grow below that, and the 7 that didn't decompose (1 with graphite)."], "members": [{"member": "Ir(C2H4)2(acac)", "note": "With shared crowding, 0 K. The precursor's own deposition leaves 0 K of rev-vdW-DF2's window if its carbon can also become graphite with no barrier. At 325 °C rev-vdW-DF2 favours solid C after Ir(C2H4)2(acac), by 1.05 eV an atom. The model keeps such atoms on top, for another dose to remove, so a real film may be less pure, or that solid. In the model all sites are alike, and each fragment and top has the best place that was found, so on this face every site can act as the step's edge, and the terraces have no paths of their own. The precursor's carbon has no sink in the model's main runs, so any that stays shuts the face, and limits the growth by assumption. A lack of deposition by the precursor alone, or a window's upper end, is therefore no sign that it's stable. In the other limit, if its carbon can also become graphite with no barrier, which may be too easy, the precursor alone first goes on depositing at 200 °C in rev-vdW-DF2. Only bare C atoms and chains become graphite, so any other fragments can jam the face, and delay that by over 100 K.", "rev-vdW-DF2": 200.0, "r²SCAN+rVV10": 175.0, "optB88-vdW": 200.0, "RPBE": 150.0}, {"member": "Ir(C2H4)2Cp", "note": "With shared crowding, 0 K. The precursor's own deposition leaves 150 K of rev-vdW-DF2's window if its carbon can also become graphite with no barrier. At 325 °C rev-vdW-DF2 favours solid C after Ir(C2H4)2Cp, by 1.05 eV an atom. The model keeps such atoms on top, for another dose to remove, so a real film may be less pure, or that solid. In the model all sites are alike, and each fragment and top has the best place that was found, so on this face every site can act as the step's edge, and the terraces have no paths of their own. As the precursor lands, a ligand already lets go of much of its hold on the metal, so its binding includes that, and its first barriers aren't those of the whole molecule. Whether a search finds such a form is partly chance, and can make similar precursors' binding differ by over 2 eV. The precursor's carbon has no sink in the model's main runs, so any that stays shuts the face, and limits the growth by assumption. A lack of deposition by the precursor alone, or a window's upper end, is therefore no sign that it's stable. In the other limit, if its carbon can also become graphite with no barrier, which may be too easy, the precursor alone first goes on depositing at 400 °C in rev-vdW-DF2. Only bare C atoms and chains become graphite, so any other fragments can jam the face, and delay that by over 100 K. ", "rev-vdW-DF2": 175.0, "r²SCAN+rVV10": 125.0, "optB88-vdW": 175.0, "RPBE": 100.0}, {"member": "Ir(CH2CHCH2)(CO)3", "note": "In the model all sites are alike, and each fragment and top has the best place that was found, so on this face every site can act as the step's edge, and the terraces have no paths of their own. As the precursor lands, a ligand already lets go of much of its hold on the metal, so its binding includes that, and its first barriers aren't those of the whole molecule. Whether a search finds such a form is partly chance, and can make similar precursors' binding differ by over 2 eV. The precursor's carbon has no sink in the model's main runs, so any that stays shuts the face, and limits the growth by assumption. A lack of deposition by the precursor alone, or a window's upper end, is therefore no sign that it's stable. In the other limit, if its carbon can also become graphite with no barrier, which may be too easy, the precursor alone first goes on depositing at 50 °C in rev-vdW-DF2. Only bare C atoms and chains become graphite, so any other fragments can jam the face, and delay that by over 100 K. Growth counts as self-limited at 250 °C in rev-vdW-DF2; 250 °C in r²SCAN+rVV10; 250 to 275 °C in optB88-vdW; 250 to 650 °C in RPBE, though it's unlimited at a lower temperature. Only thresholds tell the two apart, so it may still rise in step with the dose. ", "rev-vdW-DF2": 0.0, "r²SCAN+rVV10": 0.0, "optB88-vdW": 0.0, "RPBE": 125.0}, {"member": "Ir(CH2CHCH2)3", "note": "With shared crowding, 0 K. The precursor's own deposition leaves 0 K of rev-vdW-DF2's window if its carbon can also become graphite with no barrier. At 300 °C rev-vdW-DF2 favours solid C after Ir(CH2CHCH2)3, by 1.23 eV an atom. The model keeps such atoms on top, for another dose to remove, so a real film may be less pure, or that solid. In the model all sites are alike, and each fragment and top has the best place that was found, so on this face every site can act as the step's edge, and the terraces have no paths of their own. As the precursor lands, a ligand already lets go of much of its hold on the metal, so its binding includes that, and its first barriers aren't those of the whole molecule. Whether a search finds such a form is partly chance, and can make similar precursors' binding differ by over 2 eV. The precursor's carbon has no sink in the model's main runs, so any that stays shuts the face, and limits the growth by assumption. A lack of deposition by the precursor alone, or a window's upper end, is therefore no sign that it's stable. In the other limit, if its carbon can also become graphite with no barrier, which may be too easy, the precursor alone first goes on depositing at 50 °C in rev-vdW-DF2. Only bare C atoms and chains become graphite, so any other fragments can jam the face, and delay that by over 100 K. Growth counts as self-limited at 275 to 300 °C in rev-vdW-DF2; 350 °C in r²SCAN+rVV10; 275 to 300 °C in optB88-vdW, though it's unlimited at a lower temperature. Only thresholds tell the two apart, so it may still rise in step with the dose. ", "RPBE": 0.0}, {"member": "Ir(CH2CHCHCH2)Cp", "note": "With shared crowding, 0 K. The precursor's own deposition leaves 25 K of rev-vdW-DF2's window if its carbon can also become graphite with no barrier. At 375 °C rev-vdW-DF2 favours solid C after Ir(CH2CHCHCH2)Cp, by 0.94 eV an atom. The model keeps such atoms on top, for another dose to remove, so a real film may be less pure, or that solid. In the model all sites are alike, and each fragment and top has the best place that was found, so on this face every site can act as the step's edge, and the terraces have no paths of their own. As the precursor lands, a ligand already lets go of much of its hold on the metal, so its binding includes that, and its first barriers aren't those of the whole molecule. Whether a search finds such a form is partly chance, and can make similar precursors' binding differ by over 2 eV. The precursor's carbon has no sink in the model's main runs, so any that stays shuts the face, and limits the growth by assumption. A lack of deposition by the precursor alone, or a window's upper end, is therefore no sign that it's stable. In the other limit, if its carbon can also become graphite with no barrier, which may be too easy, the precursor alone first goes on depositing at 375 °C in rev-vdW-DF2. Only bare C atoms and chains become graphite, so any other fragments can jam the face, and delay that by over 100 K.", "optB88-vdW": 125.0, "RPBE": 125.0}, {"member": "Ir(EtCp)(chd)", "note": "With shared crowding, 25 K. The precursor's own deposition leaves 25 K of rev-vdW-DF2's window if its carbon can also become graphite with no barrier. At 400 °C rev-vdW-DF2 favours solid C after Ir(EtCp)(chd), by 0.76 eV an atom. The model keeps such atoms on top, for another dose to remove, so a real film may be less pure, or that solid. In the model all sites are alike, and each fragment and top has the best place that was found, so on this face every site can act as the step's edge, and the terraces have no paths of their own. As the precursor lands, a ligand already lets go of much of its hold on the metal, so its binding includes that, and its first barriers aren't those of the whole molecule. Whether a search finds such a form is partly chance, and can make similar precursors' binding differ by over 2 eV. The precursor's carbon has no sink in the model's main runs, so any that stays shuts the face, and limits the growth by assumption. A lack of deposition by the precursor alone, or a window's upper end, is therefore no sign that it's stable. In the other limit, if its carbon can also become graphite with no barrier, which may be too easy, the precursor alone first goes on depositing at 50 °C in rev-vdW-DF2. Only bare C atoms and chains become graphite, so any other fragments can jam the face, and delay that by over 100 K. Growth counts as self-limited at 400 to 425 and 575 to 650 °C in rev-vdW-DF2; 175 to 300 °C in optB88-vdW; 325 to 350 and 575 to 650 °C in RPBE, though it's unlimited at a lower temperature. Only thresholds tell the two apart, so it may still rise in step with the dose. At 175 °C in optB88-vdW the cycles don't settle, but swing, and their mean is given. Such swings need the model's uniform layer, and may not be real.", "r²SCAN+rVV10": 0.0}, {"member": "Ir(EtCp)(cod)", "note": "With shared crowding, 25 K. The precursor's own deposition leaves 25 K of rev-vdW-DF2's window if its carbon can also become graphite with no barrier. At 375 °C rev-vdW-DF2 favours solid C after Ir(EtCp)(cod), by 0.72 eV an atom. The model keeps such atoms on top, for another dose to remove, so a real film may be less pure, or that solid. In the model all sites are alike, and each fragment and top has the best place that was found, so on this face every site can act as the step's edge, and the terraces have no paths of their own. As the precursor lands, a ligand already lets go of much of its hold on the metal, so its binding includes that, and its first barriers aren't those of the whole molecule. Whether a search finds such a form is partly chance, and can make similar precursors' binding differ by over 2 eV. The precursor's carbon has no sink in the model's main runs, so any that stays shuts the face, and limits the growth by assumption. A lack of deposition by the precursor alone, or a window's upper end, is therefore no sign that it's stable. In the other limit, if its carbon can also become graphite with no barrier, which may be too easy, the precursor alone first goes on depositing at 375 °C in rev-vdW-DF2. Only bare C atoms and chains become graphite, so any other fragments can jam the face, and delay that by over 100 K. At 375 to 400 °C in optB88-vdW the cycles don't settle, but swing, and their mean is given. Such swings need the model's uniform layer, and may not be real."}, {"member": "Ir(MeCp)(chd)", "note": "With shared crowding, 0 K. The precursor's own deposition leaves 0 K of rev-vdW-DF2's window if its carbon can also become graphite with no barrier. At 350 °C rev-vdW-DF2 favours solid C after Ir(MeCp)(chd), by 0.75 eV an atom. The model keeps such atoms on top, for another dose to remove, so a real film may be less pure, or that solid. In the model all sites are alike, and each fragment and top has the best place that was found, so on this face every site can act as the step's edge, and the terraces have no paths of their own. As the precursor lands, a ligand already lets go of much of its hold on the metal, so its binding includes that, and its first barriers aren't those of the whole molecule. Whether a search finds such a form is partly chance, and can make similar precursors' binding differ by over 2 eV. The precursor's carbon has no sink in the model's main runs, so any that stays shuts the face, and limits the growth by assumption. A lack of deposition by the precursor alone, or a window's upper end, is therefore no sign that it's stable. In the other limit, if its carbon can also become graphite with no barrier, which may be too easy, the precursor alone first goes on depositing at 75 °C in rev-vdW-DF2. Only bare C atoms and chains become graphite, so any other fragments can jam the face, and delay that by over 100 K. Growth counts as self-limited at 200 to 300 and 475 to 650 °C in rev-vdW-DF2; 500 to 650 °C in r²SCAN+rVV10; 575 to 650 °C in optB88-vdW, though it's unlimited at a lower temperature. Only thresholds tell the two apart, so it may still rise in step with the dose.", "optB88-vdW": 0.0, "RPBE": 125.0}, {"member": "Ir(MeCp)(cod)", "note": "With shared crowding, 0 K. The precursor's own deposition leaves 0 K of rev-vdW-DF2's window if its carbon can also become graphite with no barrier. At 400 °C rev-vdW-DF2 favours solid C after Ir(MeCp)(cod), by 1.06 eV an atom. The model keeps such atoms on top, for another dose to remove, so a real film may be less pure, or that solid. In the model all sites are alike, and each fragment and top has the best place that was found, so on this face every site can act as the step's edge, and the terraces have no paths of their own. As the precursor lands, a ligand already lets go of much of its hold on the metal, so its binding includes that, and its first barriers aren't those of the whole molecule. Whether a search finds such a form is partly chance, and can make similar precursors' binding differ by over 2 eV. The precursor's carbon has no sink in the model's main runs, so any that stays shuts the face, and limits the growth by assumption. A lack of deposition by the precursor alone, or a window's upper end, is therefore no sign that it's stable. In the other limit, if its carbon can also become graphite with no barrier, which may be too easy, the precursor alone first goes on depositing at 375 °C in rev-vdW-DF2. Only bare C atoms and chains become graphite, so any other fragments can jam the face, and delay that by over 100 K. At 325 to 375 °C in rev-vdW-DF2; 375 to 400 °C in r²SCAN+rVV10; 275 to 325 °C in optB88-vdW the cycles don't settle, but swing, and their mean is given. Such swings need the model's uniform layer, and may not be real.", "r²SCAN+rVV10": 0.0, "RPBE": 150.0}, {"member": "Ir(acac)(CO)2", "note": "With shared crowding, 0 K. The precursor's own deposition leaves 0 K of rev-vdW-DF2's window if its carbon can also become graphite with no barrier. At 300 °C rev-vdW-DF2 favours solid C after Ir(acac)(CO)2, by 1.12 eV an atom. The model keeps such atoms on top, for another dose to remove, so a real film may be less pure, or that solid. In the model all sites are alike, and each fragment and top has the best place that was found, so on this face every site can act as the step's edge, and the terraces have no paths of their own. As the precursor lands, a ligand already lets go of much of its hold on the metal, so its binding includes that, and its first barriers aren't those of the whole molecule. Whether a search finds such a form is partly chance, and can make similar precursors' binding differ by over 2 eV. The precursor's carbon has no sink in the model's main runs, so any that stays shuts the face, and limits the growth by assumption. A lack of deposition by the precursor alone, or a window's upper end, is therefore no sign that it's stable. In the other limit, if its carbon can also become graphite with no barrier, which may be too easy, the precursor alone first goes on depositing at 200 °C in rev-vdW-DF2. Only bare C atoms and chains become graphite, so any other fragments can jam the face, and delay that by over 100 K.", "rev-vdW-DF2": 225.0, "r²SCAN+rVV10": 175.0, "RPBE": 125.0}, {"member": "Ir(acac)3", "note": "With shared crowding, 25 K. The precursor's own deposition leaves 25 K of rev-vdW-DF2's window if its carbon can also become graphite with no barrier. At 325 °C rev-vdW-DF2 favours solid C after Ir(acac)3, by 0.64 eV an atom. The model keeps such atoms on top, for another dose to remove, so a real film may be less pure, or that solid. In the model all sites are alike, and each fragment and top has the best place that was found, so on this face every site can act as the step's edge, and the terraces have no paths of their own. The precursor's carbon has no sink in the model's main runs, so any that stays shuts the face, and limits the growth by assumption. A lack of deposition by the precursor alone, or a window's upper end, is therefore no sign that it's stable. In the other limit, if its carbon can also become graphite with no barrier, which may be too easy, the precursor alone first goes on depositing at 250 °C in rev-vdW-DF2. Only bare C atoms and chains become graphite, so any other fragments can jam the face, and delay that by over 100 K.", "rev-vdW-DF2": 200.0, "r²SCAN+rVV10": 175.0, "optB88-vdW": 200.0, "RPBE": 0.0}, {"member": "Ir(cod)Cp", "note": "With shared crowding, 0 K. The precursor's own deposition leaves 75 K of rev-vdW-DF2's window if its carbon can also become graphite with no barrier. At 375 °C rev-vdW-DF2 favours solid C after Ir(cod)Cp, by 1.37 eV an atom. The model keeps such atoms on top, for another dose to remove, so a real film may be less pure, or that solid. In the model all sites are alike, and each fragment and top has the best place that was found, so on this face every site can act as the step's edge, and the terraces have no paths of their own. As the precursor lands, a ligand already lets go of much of its hold on the metal, so its binding includes that, and its first barriers aren't those of the whole molecule. Whether a search finds such a form is partly chance, and can make similar precursors' binding differ by over 2 eV. The precursor's carbon has no sink in the model's main runs, so any that stays shuts the face, and limits the growth by assumption. A lack of deposition by the precursor alone, or a window's upper end, is therefore no sign that it's stable. In the other limit, if its carbon can also become graphite with no barrier, which may be too easy, the precursor alone first goes on depositing at 400 °C in rev-vdW-DF2. Only bare C atoms and chains become graphite, so any other fragments can jam the face, and delay that by over 100 K.", "rev-vdW-DF2": 100.0, "RPBE": 125.0}, {"member": "Ir(hfac)(CO)2", "note": "With shared crowding, 100 K. At 325 °C rev-vdW-DF2 favours solid C after Ir(hfac)(CO)2, by 0.71 eV an atom. The model keeps such atoms on top, for another dose to remove, so a real film may be less pure, or that solid. In the model all sites are alike, and each fragment and top has the best place that was found, so on this face every site can act as the step's edge, and the terraces have no paths of their own. As the precursor lands, a ligand already lets go of much of its hold on the metal, so its binding includes that, and its first barriers aren't those of the whole molecule. Whether a search finds such a form is partly chance, and can make similar precursors' binding differ by over 2 eV. The precursor's carbon has no sink in the model's main runs, so any that stays shuts the face, and limits the growth by assumption. A lack of deposition by the precursor alone, or a window's upper end, is therefore no sign that it's stable. In the other limit, if its carbon can also become graphite with no barrier, which may be too easy, the precursor alone still stops up to 650 °C in rev-vdW-DF2. Other residues, or fragments that don't reach bare C, can still shut the face, so that is no sign of stability either.", "rev-vdW-DF2": 200.0, "r²SCAN+rVV10": 175.0, "optB88-vdW": 225.0, "RPBE": 150.0}, {"member": "IrCp(CO)2", "note": "With shared crowding, 0 K. At 325 °C rev-vdW-DF2 favours solid C after IrCp(CO)2, by 1.30 eV an atom. The model keeps such atoms on top, for another dose to remove, so a real film may be less pure, or that solid. In the model all sites are alike, and each fragment and top has the best place that was found, so on this face every site can act as the step's edge, and the terraces have no paths of their own. As the precursor lands, a ligand already lets go of much of its hold on the metal, so its binding includes that, and its first barriers aren't those of the whole molecule. Whether a search finds such a form is partly chance, and can make similar precursors' binding differ by over 2 eV. The precursor's carbon has no sink in the model's main runs, so any that stays shuts the face, and limits the growth by assumption. A lack of deposition by the precursor alone, or a window's upper end, is therefore no sign that it's stable. In the other limit, if its carbon can also become graphite with no barrier, which may be too easy, the precursor alone first goes on depositing at 425 °C in rev-vdW-DF2. Only bare C atoms and chains become graphite, so any other fragments can jam the face, and delay that by over 100 K. Growth counts as self-limited at 625 to 650 °C in r²SCAN+rVV10; 600 to 650 °C in optB88-vdW, but may not be saturated, since at up to 100 K less the deposit rises steeply with a longer dose. ", "rev-vdW-DF2": 175.0, "r²SCAN+rVV10": 150.0, "optB88-vdW": 175.0, "RPBE": 100.0}, {"member": "IrF6", "note": "In the model all sites are alike, and each fragment and top has the best place that was found, so on this face every site can act as the step's edge, and the terraces have no paths of their own. Near or below the simulated amounts of O*, DFT's layers rebuild the face or react, so their saturation is unsure, and a real face may go on reacting.", "rev-vdW-DF2": 0.0, "r²SCAN+rVV10": 0.0, "optB88-vdW": 0.0, "RPBE": 0.0}]}]}